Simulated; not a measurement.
{"series": "Thermal ALD on Ru(0001) with O2 and then CH3OH", "what_changes": "the metal's precursor", "about": "These values are gathered from the members' own records, and the series may have further members that aren't given here. A pair of members is compared in the methods that have both. The methods disagree on it if two put it in opposite orders, each by more than any stated margin, and it's otherwise too close to tell if one is within that margin. Signs are counted likewise. A percentage is null where the mean size is within the margin. Agreement between methods doesn't show that they're right.", "quantities": [{"quantity": "the lowest temperature at which the film grows, limited or not, in K", "methods_and_checks": ["Our own mean-field simulations of thermal ALD on one face of the film, every 25 °C from 50 to 650 °C, with rate constants from plane-wave DFT: rev-vdW-DF2's structures and vibrations, and each functional's single points. Doses are 10 Pa of the precursor for 2 s and 100 Pa of each co-reactant for 10 s. optB88-vdW is close kin to rev-vdW-DF2, and RPBE has no dispersion, which can give a molecule a false barrier to landing. The model has only the film's own surface and buries free carbon only where a quantity says so, so it can miss the decomposition that ends a real window. It assumes that by-products never return, so that an uphill cycle can run, that a dose of Si or B limits itself, and that just one layer of a compound film can react in a cycle, and mixes freely. It also assumes that H and a co-reactant's own species don't crowd the precursor's, though in DFT's layers they do. Many windows rest on that, so a note gives rev-vdW-DF2's value with shared crowding where it differs. Each cycle has its own list of steps, whose choice can change a carbon-bearing precursor's growth hundreds of times, and decide whether there is any. A full layer can jam, since a step's products need their whole size in it, which can give a false lack of growth. Growth counts as the film's where it's near its composition, the precursor doesn't go on depositing with its residues, and no one foreign solid stays favoured, with over one atom a nm² of its foreign elements on the face, through all the doses (in unlimited growth, the precursor's) of the last cycle, or of most of the last ones where they swing. One usually is after some dose, so a real film may be impure. Growth doesn't count as self-limited where a longer dose of the precursor, or of a co-reactant with Al or Zn, was found to raise the deposit steeply, to several layers. All four functionals put every checked deposition from a halide, a carbonyl or RuO4 too far uphill, by about half of its enthalpy's mean size, so a lack of growth, or etching, may be false even where they agree. This model missed our pass mark against published processes (70% of each outcome right, and temperatures within 50 K, better than guessing their median and 75% in order). So did an earlier version, whose cases guided its changes. It ran at its own doses, on flat faces, and is fitted to no case, but wasn't built blind to any. Growth counted, self-limited or not, at any temperature that the paper tried, unless one foreign solid stayed favoured. The figures are rev-vdW-DF2's. Its new cases are too few for a pass. Of 6 processes that grew the metal, it grew it in 3, but all of those are just old cases with one more dose. In 6 that grew an oxide or a nitride, it grew no metal, but nothing else either. For 7 precursors, its temperatures of decomposition were a mean 219 K from the published ones (42% of the absolute temperature; +162 K with its sign), or 120 K (23%; +40 K) if their carbon can become graphite, against 85 K for guessing their median. Many of the published ones are only upper bounds, and one is disputed. On the old cases, which are no test of the changes, it grew the metal in 19 of the 24 that did (RPBE in 4, and rev-vdW-DF2 in 2 if every adsorbate crowds every other), and wrongly in 3 of the 11 that didn't. It was off by 78 K (16%; +58 K) in 18 lowest reported temperatures of growth, against 47 K for guessing, and by 267 K (50%; +255 K) in 8 of decomposition, or 126 K (24%; +37 K) with graphite, against 86 K. Temperatures outside 50 to 650 °C count as those ends, and without graphite 9 of the 15 precursors didn't decompose below 650 °C. Most of the processes that grew the metal burn the ligands of Ru, Rh or Ir, and none confirms the model's growth from a chloride, or of a silicide or an aluminide. The model also missed our pass mark on published processes for Co, Cu, Ni, Pt, W and four nitrides, with no silicide or aluminide among them. They were listed beforehand, but the model was then changed after runs on closely related cycles, and a few weren't calculated. In rev-vdW-DF2 it grew the metal in 13 of 15 that did (7 if every adsorbate crowds every other, and 4 in RPBE), though two of those were only a Cu precursor's own decomposition. The count stayed at 13 until more of nitrogen's steps were added, which made it 14, but that came after these results had been seen, so the gain is no test. It grew the metal in just 2 of 12 more that had been set aside as poorer tests. It grew a conducting nitride in 2 of 10 that did, and only from 450 °C. Of 28 that gave an oxide, another nitride or nothing, it wrongly grew the conductor in 11 (4 with that crowding), and nothing in 14. With O₂ or O₃ as the only co-reactant, all 12 processes of Co, Cu, Ni and W really gave oxides, but it gave the metal in 7. It was off by a mean 122 K (23% of the absolute temperature; +89 K with its sign) in 11 lowest reported temperatures of growth, most of all on the nitrides, against 79 K for guessing their median. In 11 temperatures of decomposition, many only bounds and none on Cu or Ni, it was off by 264 K (51%; +264 K), or 135 K (26%; +84 K) with graphite, against 66 K. Those figures count as 650 °C the 2 that didn't grow below that, and the 7 that didn't decompose (1 with graphite)."], "members": [{"member": "Ru(C2H5)Cp(CO)2", "note": "With shared crowding, none. The cycles already deposit from 498 K in optB88-vdW (solid C), and only the favouring of that solid keeps this from counting. How much of it would form wasn't calculated. At 325 °C rev-vdW-DF2 favours solid C after Ru(C2H5)Cp(CO)2, by 0.85 eV an atom; and RuO2 after O2, by 0.66 eV an atom; and C after CH3OH, by 0.33 eV an atom. The model keeps such atoms on top, for another dose to remove, so a real film may be less pure, or that solid. The precursor's carbon has no sink in the model's main runs, so any that stays shuts the face, and limits the growth by assumption. A lack of deposition by the precursor alone, or a window's upper end, is therefore no sign that it's stable. In the other limit, if its carbon can also become graphite with no barrier, which may be too easy, the precursor alone first goes on depositing at 375 °C in rev-vdW-DF2. Only bare C atoms and chains become graphite, so any other fragments can jam the face, and delay that by over 100 K. RuO2 leaves as fast as its vapour pressure in the model allows at 500 °C in RPBE. That rate is an upper bound, and the pressure can be several powers of ten off, so any etching, onset or end of growth there is unsure. At 225 °C in optB88-vdW the cycles don't settle, but swing, and their mean is given. Such swings need the model's uniform layer, and may not be real. Up to 400 °C the film is etched as RuO4 in only some functionals (350 to 400 °C in RPBE), so that may be their error.", "rev-vdW-DF2": 498.0}, {"member": "Ru(C6H6)(chd)", "note": "None up to 923 K in RPBE. With shared crowding, 748 K. The cycles already deposit from 423 K in r²SCAN+rVV10 (solid C), and only the favouring of that solid keeps this from counting. How much of it would form wasn't calculated. At 275 °C rev-vdW-DF2 favours solid C after Ru(C6H6)(chd), by 0.55 eV an atom; and RuO2 after O2, by 0.70 eV an atom; and C after CH3OH, by 0.31 eV an atom. The model keeps such atoms on top, for another dose to remove, so a real film may be less pure, or that solid. Its outcome depends on steps whose tops weren't found. The precursor's carbon has no sink in the model's main runs, so any that stays shuts the face, and limits the growth by assumption. A lack of deposition by the precursor alone, or a window's upper end, is therefore no sign that it's stable. In the other limit, if its carbon can also become graphite with no barrier, which may be too easy, the precursor alone first goes on depositing at 50 °C in rev-vdW-DF2. Only bare C atoms and chains become graphite, so any other fragments can jam the face, and delay that by over 100 K. RuO2 leaves as fast as its vapour pressure in the model allows at 500 °C in RPBE. That rate is an upper bound, and the pressure can be several powers of ten off, so any etching, onset or end of growth there is unsure. Growth counts as self-limited at 300 to 650 °C in r²SCAN+rVV10, though it's unlimited at a lower temperature. Only thresholds tell the two apart, so it may still rise in step with the dose. Up to 400 °C the film is etched as RuO4 in only some functionals (325 to 400 °C in RPBE), so that may be their error.", "rev-vdW-DF2": 423.0, "r²SCAN+rVV10": 573.0}, {"member": "Ru(C6H6)(tmm)", "note": "None up to 923 K in RPBE. With shared crowding, none. At 275 °C rev-vdW-DF2 favours solid C after Ru(C6H6)(tmm), by 0.62 eV an atom; and RuO2 after O2, by 0.70 eV an atom; and C after CH3OH, by 0.34 eV an atom. The model keeps such atoms on top, for another dose to remove, so a real film may be less pure, or that solid. The precursor's carbon has no sink in the model's main runs, so any that stays shuts the face, and limits the growth by assumption. A lack of deposition by the precursor alone, or a window's upper end, is therefore no sign that it's stable. In the other limit, if its carbon can also become graphite with no barrier, which may be too easy, the precursor alone first goes on depositing at 275 °C in rev-vdW-DF2. Only bare C atoms and chains become graphite, so any other fragments can jam the face, and delay that by over 100 K. RuO2 leaves as fast as its vapour pressure in the model allows at 500 °C in RPBE. That rate is an upper bound, and the pressure can be several powers of ten off, so any etching, onset or end of growth there is unsure. Up to 400 °C the film is etched as RuO4 in only some functionals (325 to 400 °C in RPBE), so that may be their error.", "rev-vdW-DF2": 398.0}, {"member": "Ru(CH2CHCH2)2(cod)", "note": "None up to 923 K in RPBE. With shared crowding, none. At 300 °C rev-vdW-DF2 favours solid C after Ru(CH2CHCH2)2(cod), by 0.77 eV an atom; and RuO2 after O2, by 0.68 eV an atom; and C after CH3OH, by 0.32 eV an atom. The model keeps such atoms on top, for another dose to remove, so a real film may be less pure, or that solid. The precursor's carbon has no sink in the model's main runs, so any that stays shuts the face, and limits the growth by assumption. A lack of deposition by the precursor alone, or a window's upper end, is therefore no sign that it's stable. In the other limit, if its carbon can also become graphite with no barrier, which may be too easy, the precursor alone first goes on depositing at 350 °C in rev-vdW-DF2. Only bare C atoms and chains become graphite, so any other fragments can jam the face, and delay that by over 100 K. RuO2 leaves as fast as its vapour pressure in the model allows at 500 °C in RPBE. That rate is an upper bound, and the pressure can be several powers of ten off, so any etching, onset or end of growth there is unsure. At 300 °C in optB88-vdW the cycles don't settle, but swing, and their mean is given. Such swings need the model's uniform layer, and may not be real. Up to 400 °C the film is etched as RuO4 in only some functionals (325 to 400 °C in RPBE), so that may be their error.", "rev-vdW-DF2": 473.0, "r²SCAN+rVV10": 498.0, "optB88-vdW": 473.0}, {"member": "Ru(CH2CHCHCH2)(CO)3", "note": "With shared crowding, 698 K. The cycles already deposit from 473 K in optB88-vdW (solid C) and 423 K in RPBE (solid C), and only the favouring of that solid keeps this from counting. How much of it would form wasn't calculated. At 250 °C rev-vdW-DF2 favours solid C after Ru(CH2CHCHCH2)(CO)3, by 0.99 eV an atom; and RuO2 after O2, by 0.72 eV an atom; and C after CH3OH, by 0.32 eV an atom. The model keeps such atoms on top, for another dose to remove, so a real film may be less pure, or that solid. As the precursor lands, a ligand already lets go of much of its hold on the metal, so its binding includes that, and its first barriers aren't those of the whole molecule. Whether a search finds such a form is partly chance, and can make similar precursors' binding differ by over 2 eV. The precursor's carbon has no sink in the model's main runs, so any that stays shuts the face, and limits the growth by assumption. A lack of deposition by the precursor alone, or a window's upper end, is therefore no sign that it's stable. In the other limit, if its carbon can also become graphite with no barrier, which may be too easy, the precursor alone first goes on depositing at 250 °C in rev-vdW-DF2. Only bare C atoms and chains become graphite, so any other fragments can jam the face, and delay that by over 100 K. RuO2 leaves as fast as its vapour pressure in the model allows at 500 °C in RPBE. That rate is an upper bound, and the pressure can be several powers of ten off, so any etching, onset or end of growth there is unsure.", "optB88-vdW": 498.0, "RPBE": 473.0}, {"member": "Ru(CH2CHCHCH2)(PhEt)", "note": "With shared crowding, none. At 275 °C rev-vdW-DF2 favours solid C after Ru(CH2CHCHCH2)(PhEt), by 1.07 eV an atom; and RuO2 after O2, by 0.70 eV an atom; and C after CH3OH, by 0.33 eV an atom. The model keeps such atoms on top, for another dose to remove, so a real film may be less pure, or that solid. As the precursor lands, a ligand already lets go of much of its hold on the metal, so its binding includes that, and its first barriers aren't those of the whole molecule. Whether a search finds such a form is partly chance, and can make similar precursors' binding differ by over 2 eV. The precursor's carbon has no sink in the model's main runs, so any that stays shuts the face, and limits the growth by assumption. A lack of deposition by the precursor alone, or a window's upper end, is therefore no sign that it's stable. Only bare C atoms and chains become graphite, so any other fragments can jam the face, and delay that by over 100 K. RuO2 leaves as fast as its vapour pressure in the model allows at 500 °C in RPBE. That rate is an upper bound, and the pressure can be several powers of ten off, so any etching, onset or end of growth there is unsure. ", "rev-vdW-DF2": 423.0, "r²SCAN+rVV10": 423.0, "optB88-vdW": 473.0}, {"member": "Ru(CH3)Cp(CO)2", "note": "With shared crowding, none. At 325 °C rev-vdW-DF2 favours solid C after Ru(CH3)Cp(CO)2, by 0.87 eV an atom; and RuO2 after O2, by 0.66 eV an atom; and C after CH3OH, by 0.33 eV an atom. The model keeps such atoms on top, for another dose to remove, so a real film may be less pure, or that solid. The precursor's carbon has no sink in the model's main runs, so any that stays shuts the face, and limits the growth by assumption. A lack of deposition by the precursor alone, or a window's upper end, is therefore no sign that it's stable. In the other limit, if its carbon can also become graphite with no barrier, which may be too easy, the precursor alone first goes on depositing at 400 °C in rev-vdW-DF2. Only bare C atoms and chains become graphite, so any other fragments can jam the face, and delay that by over 100 K. RuO2 leaves as fast as its vapour pressure in the model allows at 500 °C in RPBE. That rate is an upper bound, and the pressure can be several powers of ten off, so any etching, onset or end of growth there is unsure. At 225 °C in optB88-vdW the cycles don't settle, but swing, and their mean is given. Such swings need the model's uniform layer, and may not be real. Up to 400 °C the film is etched as RuO4 in only some functionals (350 to 400 °C in RPBE), so that may be their error.", "rev-vdW-DF2": 498.0, "r²SCAN+rVV10": 498.0, "optB88-vdW": 498.0, "RPBE": 548.0}, {"member": "Ru(CO)5", "note": "Perhaps lower in rev-vdW-DF2, optB88-vdW and RPBE. With shared crowding, none. How much of it would form wasn't calculated. At 75 °C rev-vdW-DF2 favours solid RuO2 after O2, by 0.86 eV an atom. The model keeps such atoms on top, for another dose to remove, so a real film may be less pure, or that solid. The precursor's carbon has no sink in the model's main runs, so any that stays shuts the face, and limits the growth by assumption. A lack of deposition by the precursor alone, or a window's upper end, is therefore no sign that it's stable. In the other limit, if its carbon can also become graphite with no barrier, which may be too easy, the precursor alone first goes on depositing at 75 °C in rev-vdW-DF2. Only bare C atoms and chains become graphite, so any other fragments can jam the face, and delay that by over 100 K. RuO2 leaves as fast as its vapour pressure in the model allows at 500 °C in RPBE. That rate is an upper bound, and the pressure can be several powers of ten off, so any etching, onset or end of growth there is unsure.", "r²SCAN+rVV10": 348.0}, {"member": "Ru(EtCp)(dmpd)", "note": "None up to 923 K in RPBE. With shared crowding, none. At 325 °C rev-vdW-DF2 favours solid C after Ru(EtCp)(dmpd), by 0.80 eV an atom; and RuO2 after O2, by 0.66 eV an atom; and C after CH3OH, by 0.33 eV an atom. The model keeps such atoms on top, for another dose to remove, so a real film may be less pure, or that solid. The precursor's carbon has no sink in the model's main runs, so any that stays shuts the face, and limits the growth by assumption. A lack of deposition by the precursor alone, or a window's upper end, is therefore no sign that it's stable. In the other limit, if its carbon can also become graphite with no barrier, which may be too easy, the precursor alone first goes on depositing at 250 °C in rev-vdW-DF2. Only bare C atoms and chains become graphite, so any other fragments can jam the face, and delay that by over 100 K. RuO2 leaves as fast as its vapour pressure in the model allows at 500 °C in RPBE. That rate is an upper bound, and the pressure can be several powers of ten off, so any etching, onset or end of growth there is unsure. Up to 400 °C the film is etched as RuO4 in only some functionals (325 to 400 °C in RPBE), so that may be their error.", "rev-vdW-DF2": 498.0, "optB88-vdW": 498.0}, {"member": "Ru(EtCp)2", "note": "None up to 923 K in RPBE. With shared crowding, none. At 300 °C rev-vdW-DF2 favours solid C after Ru(EtCp)2, by 0.62 eV an atom; and RuO2 after O2, by 0.68 eV an atom; and C after CH3OH, by 0.31 eV an atom. The model keeps such atoms on top, for another dose to remove, so a real film may be less pure, or that solid. The precursor's carbon has no sink in the model's main runs, so any that stays shuts the face, and limits the growth by assumption. A lack of deposition by the precursor alone, or a window's upper end, is therefore no sign that it's stable. In the other limit, if its carbon can also become graphite with no barrier, which may be too easy, the precursor alone first goes on depositing at 250 °C in rev-vdW-DF2. Only bare C atoms and chains become graphite, so any other fragments can jam the face, and delay that by over 100 K. RuO2 leaves as fast as its vapour pressure in the model allows at 500 °C in RPBE. That rate is an upper bound, and the pressure can be several powers of ten off, so any etching, onset or end of growth there is unsure. Up to 400 °C the film is etched as RuO4 in only some functionals (325 to 400 °C in RPBE), so that may be their error.", "rev-vdW-DF2": 473.0, "r²SCAN+rVV10": 498.0, "optB88-vdW": 473.0}, {"member": "Ru(Me-amd)2(CO)2", "note": "None up to 923 K in RPBE. With shared crowding, 598 K. How much of it would form wasn't calculated. At 300 °C rev-vdW-DF2 favours solid C after Ru(Me-amd)2(CO)2, by 1.02 eV an atom; and RuO2 after O2, by 0.68 eV an atom; and C after CH3OH, by 0.35 eV an atom. The model keeps such atoms on top, for another dose to remove, so a real film may be less pure, or that solid. As the precursor lands, a ligand already lets go of much of its hold on the metal, so its binding includes that, and its first barriers aren't those of the whole molecule. Whether a search finds such a form is partly chance, and can make similar precursors' binding differ by over 2 eV. The precursor's carbon has no sink in the model's main runs, so any that stays shuts the face, and limits the growth by assumption. A lack of deposition by the precursor alone, or a window's upper end, is therefore no sign that it's stable. Only bare C atoms and chains become graphite, so any other fragments can jam the face, and delay that by over 100 K. RuO2 leaves as fast as its vapour pressure in the model allows at 500 °C in RPBE. That rate is an upper bound, and the pressure can be several powers of ten off, so any etching, onset or end of growth there is unsure. Up to 400 °C the film is etched as RuO4 in only some functionals (350 to 400 °C in RPBE), so that may be their error.", "r²SCAN+rVV10": 498.0, "optB88-vdW": 498.0}, {"member": "Ru(MeCp)2", "note": "None up to 923 K in RPBE. With shared crowding, none. At 300 °C rev-vdW-DF2 favours solid C after Ru(MeCp)2, by 0.68 eV an atom; and RuO2 after O2, by 0.68 eV an atom; and C after CH3OH, by 0.31 eV an atom. The model keeps such atoms on top, for another dose to remove, so a real film may be less pure, or that solid. The precursor's carbon has no sink in the model's main runs, so any that stays shuts the face, and limits the growth by assumption. A lack of deposition by the precursor alone, or a window's upper end, is therefore no sign that it's stable. In the other limit, if its carbon can also become graphite with no barrier, which may be too easy, the precursor alone first goes on depositing at 375 °C in rev-vdW-DF2. Only bare C atoms and chains become graphite, so any other fragments can jam the face, and delay that by over 100 K. RuO2 leaves as fast as its vapour pressure in the model allows at 500 °C in RPBE. That rate is an upper bound, and the pressure can be several powers of ten off, so any etching, onset or end of growth there is unsure. Up to 400 °C the film is etched as RuO4 in only some functionals (325 to 400 °C in RPBE), so that may be their error.", "rev-vdW-DF2": 473.0, "r²SCAN+rVV10": 498.0, "optB88-vdW": 473.0}, {"member": "Ru(PF3)5", "note": "None up to 923 K in rev-vdW-DF2, r²SCAN+rVV10, optB88-vdW and RPBE. RuO2 leaves as fast as its vapour pressure in the model allows at 500 °C in RPBE. That rate is an upper bound, and the pressure can be several powers of ten off, so any etching, onset or end of growth there is unsure. Up to 400 °C the film is etched as RuO4 in only some functionals (325 to 400 °C in RPBE), so that may be their error."}, {"member": "Ru(PhEt)(chd)", "note": "None up to 923 K in RPBE. With shared crowding, 773 K. At 300 °C rev-vdW-DF2 favours solid C after Ru(PhEt)(chd), by 0.82 eV an atom; and RuO2 after O2, by 0.68 eV an atom; and C after CH3OH, by 0.31 eV an atom. The model keeps such atoms on top, for another dose to remove, so a real film may be less pure, or that solid. The precursor's carbon has no sink in the model's main runs, so any that stays shuts the face, and limits the growth by assumption. A lack of deposition by the precursor alone, or a window's upper end, is therefore no sign that it's stable. In the other limit, if its carbon can also become graphite with no barrier, which may be too easy, the precursor alone first goes on depositing at 225 °C in rev-vdW-DF2. Only bare C atoms and chains become graphite, so any other fragments can jam the face, and delay that by over 100 K. RuO2 leaves as fast as its vapour pressure in the model allows at 500 °C in RPBE. That rate is an upper bound, and the pressure can be several powers of ten off, so any etching, onset or end of growth there is unsure. Up to 400 °C the film is etched as RuO4 in only some functionals (325 to 400 °C in RPBE), so that may be their error."}, {"member": "Ru(acac)2(CO)2", "note": "None up to 923 K in RPBE. With shared crowding, 623 K. How much of it would form wasn't calculated. At 250 °C rev-vdW-DF2 favours solid C after Ru(acac)2(CO)2, by 0.87 eV an atom; and RuO2 after O2, by 0.72 eV an atom; and C after CH3OH, by 0.32 eV an atom. The model keeps such atoms on top, for another dose to remove, so a real film may be less pure, or that solid. The precursor's carbon has no sink in the model's main runs, so any that stays shuts the face, and limits the growth by assumption. A lack of deposition by the precursor alone, or a window's upper end, is therefore no sign that it's stable. Only bare C atoms and chains become graphite, so any other fragments can jam the face, and delay that by over 100 K. RuO2 leaves as fast as its vapour pressure in the model allows at 500 °C in RPBE. That rate is an upper bound, and the pressure can be several powers of ten off, so any etching, onset or end of growth there is unsure. Up to 400 °C the film is etched as RuO4 in only some functionals (325 to 400 °C in RPBE), so that may be their error.", "rev-vdW-DF2": 348.0}, {"member": "Ru(acac)3", "note": "None up to 923 K in RPBE. With shared crowding, 673 K. At 300 °C rev-vdW-DF2 favours solid C after Ru(acac)3, by 0.82 eV an atom; and RuO2 after O2, by 0.68 eV an atom; and C after CH3OH, by 0.35 eV an atom. The model keeps such atoms on top, for another dose to remove, so a real film may be less pure, or that solid. The precursor's carbon has no sink in the model's main runs, so any that stays shuts the face, and limits the growth by assumption. A lack of deposition by the precursor alone, or a window's upper end, is therefore no sign that it's stable. Only bare C atoms and chains become graphite, so any other fragments can jam the face, and delay that by over 100 K. RuO2 leaves as fast as its vapour pressure in the model allows at 500 °C in RPBE. That rate is an upper bound, and the pressure can be several powers of ten off, so any etching, onset or end of growth there is unsure. Up to 400 °C the film is etched as RuO4 in only some functionals (325 to 400 °C in RPBE), so that may be their error.", "rev-vdW-DF2": 473.0, "r²SCAN+rVV10": 498.0, "optB88-vdW": 423.0}, {"member": "Ru(chd)(CO)3", "note": "None up to 923 K in r²SCAN+rVV10. Perhaps lower in rev-vdW-DF2. With shared crowding, none. How much of it would form wasn't calculated. At 75 °C rev-vdW-DF2 favours solid RuO2 after O2, by 0.86 eV an atom. The model keeps such atoms on top, for another dose to remove, so a real film may be less pure, or that solid. The precursor's carbon has no sink in the model's main runs, so any that stays shuts the face, and limits the growth by assumption. A lack of deposition by the precursor alone, or a window's upper end, is therefore no sign that it's stable. In the other limit, if its carbon can also become graphite with no barrier, which may be too easy, the precursor alone first goes on depositing at 100 °C in rev-vdW-DF2. Only bare C atoms and chains become graphite, so any other fragments can jam the face, and delay that by over 100 K. RuO2 leaves as fast as its vapour pressure in the model allows at 500 °C in RPBE. That rate is an upper bound, and the pressure can be several powers of ten off, so any etching, onset or end of growth there is unsure.", "optB88-vdW": 348.0}, {"member": "Ru(cod)(CO)3", "note": "With shared crowding, 923 K. At 350 °C rev-vdW-DF2 favours solid C after Ru(cod)(CO)3, by 0.89 eV an atom; and RuO2 after O2, by 0.64 eV an atom; and C after CH3OH, by 0.35 eV an atom. The model keeps such atoms on top, for another dose to remove, so a real film may be less pure, or that solid. The precursor's carbon has no sink in the model's main runs, so any that stays shuts the face, and limits the growth by assumption. A lack of deposition by the precursor alone, or a window's upper end, is therefore no sign that it's stable. In the other limit, if its carbon can also become graphite with no barrier, which may be too easy, the precursor alone first goes on depositing at 325 °C in rev-vdW-DF2. Only bare C atoms and chains become graphite, so any other fragments can jam the face, and delay that by over 100 K. RuO2 leaves as fast as its vapour pressure in the model allows at 500 °C in RPBE. That rate is an upper bound, and the pressure can be several powers of ten off, so any etching, onset or end of growth there is unsure. A functional was run so long at one temperature at most, so growth may start late at others too. At 300 °C in r²SCAN+rVV10; 375 to 400 °C in RPBE the cycles don't settle, but swing, and their mean is given. Such swings need the model's uniform layer, and may not be real. Up to 400 °C the film is etched as RuO4 in only some functionals (350 to 400 °C in RPBE), so that may be their error.", "rev-vdW-DF2": 573.0, "optB88-vdW": 598.0, "RPBE": 698.0}, {"member": "Ru(cymene)(chd)", "note": "None up to 923 K in RPBE. With shared crowding, none. At 300 °C rev-vdW-DF2 favours solid C after Ru(cymene)(chd), by 0.77 eV an atom; and RuO2 after O2, by 0.68 eV an atom; and C after CH3OH, by 0.31 eV an atom. The model keeps such atoms on top, for another dose to remove, so a real film may be less pure, or that solid. The precursor's carbon has no sink in the model's main runs, so any that stays shuts the face, and limits the growth by assumption. A lack of deposition by the precursor alone, or a window's upper end, is therefore no sign that it's stable. In the other limit, if its carbon can also become graphite with no barrier, which may be too easy, the precursor alone first goes on depositing at 250 °C in rev-vdW-DF2. Only bare C atoms and chains become graphite, so any other fragments can jam the face, and delay that by over 100 K. RuO2 leaves as fast as its vapour pressure in the model allows at 500 °C in RPBE. That rate is an upper bound, and the pressure can be several powers of ten off, so any etching, onset or end of growth there is unsure. Up to 400 °C the film is etched as RuO4 in only some functionals (325 to 400 °C in RPBE), so that may be their error.", "r²SCAN+rVV10": 473.0}, {"member": "Ru(cymene)(tmm)", "note": "None up to 923 K in RPBE. With shared crowding, none. At 300 °C rev-vdW-DF2 favours solid C after Ru(cymene)(tmm), by 0.83 eV an atom; and RuO2 after O2, by 0.68 eV an atom; and C after CH3OH, by 0.34 eV an atom. The model keeps such atoms on top, for another dose to remove, so a real film may be less pure, or that solid. The precursor's carbon has no sink in the model's main runs, so any that stays shuts the face, and limits the growth by assumption. A lack of deposition by the precursor alone, or a window's upper end, is therefore no sign that it's stable. In the other limit, if its carbon can also become graphite with no barrier, which may be too easy, the precursor alone first goes on depositing at 250 °C in rev-vdW-DF2. Only bare C atoms and chains become graphite, so any other fragments can jam the face, and delay that by over 100 K. RuO2 leaves as fast as its vapour pressure in the model allows at 500 °C in RPBE. That rate is an upper bound, and the pressure can be several powers of ten off, so any etching, onset or end of growth there is unsure. Up to 400 °C the film is etched as RuO4 in only some functionals (325 to 400 °C in RPBE), so that may be their error.", "r²SCAN+rVV10": 473.0, "optB88-vdW": 473.0}, {"member": "Ru(dmbd)(CO)3", "note": "With shared crowding, none. At 300 °C rev-vdW-DF2 favours solid C after Ru(dmbd)(CO)3, by 0.95 eV an atom; and RuO2 after O2, by 0.68 eV an atom; and C after CH3OH, by 0.35 eV an atom. The model keeps such atoms on top, for another dose to remove, so a real film may be less pure, or that solid. The precursor's carbon has no sink in the model's main runs, so any that stays shuts the face, and limits the growth by assumption. A lack of deposition by the precursor alone, or a window's upper end, is therefore no sign that it's stable. In the other limit, if its carbon can also become graphite with no barrier, which may be too easy, the precursor alone first goes on depositing at 275 °C in rev-vdW-DF2. Only bare C atoms and chains become graphite, so any other fragments can jam the face, and delay that by over 100 K. RuO2 leaves as fast as its vapour pressure in the model allows at 500 °C in RPBE. That rate is an upper bound, and the pressure can be several powers of ten off, so any etching, onset or end of growth there is unsure.", "r²SCAN+rVV10": 473.0, "optB88-vdW": 473.0}, {"member": "Ru(dmpd)2", "note": "None up to 923 K in RPBE. With shared crowding, none. At 325 °C rev-vdW-DF2 favours solid C after Ru(dmpd)2, by 1.10 eV an atom; and RuO2 after O2, by 0.66 eV an atom; and C after CH3OH, by 0.36 eV an atom. The model keeps such atoms on top, for another dose to remove, so a real film may be less pure, or that solid. The precursor's carbon has no sink in the model's main runs, so any that stays shuts the face, and limits the growth by assumption. A lack of deposition by the precursor alone, or a window's upper end, is therefore no sign that it's stable. Only bare C atoms and chains become graphite, so any other fragments can jam the face, and delay that by over 100 K. RuO2 leaves as fast as its vapour pressure in the model allows at 500 °C in RPBE. That rate is an upper bound, and the pressure can be several powers of ten off, so any etching, onset or end of growth there is unsure. Up to 400 °C the film is etched as RuO4 in only some functionals (325 to 400 °C in RPBE), so that may be their error.", "rev-vdW-DF2": 498.0}, {"member": "Ru(hfac)2(CO)2", "note": "None up to 923 K in RPBE. With shared crowding, none. At 300 °C rev-vdW-DF2 favours solid C after Ru(hfac)2(CO)2, by 0.34 eV an atom; and RuO2 after O2, by 0.68 eV an atom; and C after CH3OH, by 0.29 eV an atom. The model keeps such atoms on top, for another dose to remove, so a real film may be less pure, or that solid. The precursor's carbon has no sink in the model's main runs, so any that stays shuts the face, and limits the growth by assumption. A lack of deposition by the precursor alone, or a window's upper end, is therefore no sign that it's stable. In the other limit, if its carbon can also become graphite with no barrier, which may be too easy, the precursor alone still stops up to 650 °C in rev-vdW-DF2. Other residues, or fragments that don't reach bare C, can still shut the face, so that is no sign of stability either. RuO2 leaves as fast as its vapour pressure in the model allows at 500 °C in RPBE. That rate is an upper bound, and the pressure can be several powers of ten off, so any etching, onset or end of growth there is unsure. At 225 to 275 °C in rev-vdW-DF2; 250 to 275 °C in optB88-vdW the cycles don't settle, but swing, and their mean is given. Such swings need the model's uniform layer, and may not be real. Up to 400 °C the film is etched as RuO4 in only some functionals (325 to 400 °C in RPBE), so that may be their error.", "r²SCAN+rVV10": 398.0, "optB88-vdW": 398.0}, {"member": "Ru(tmm)(CO)3", "note": "With shared crowding, 623 K. At 225 °C rev-vdW-DF2 favours solid C after Ru(tmm)(CO)3, by 1.01 eV an atom; and RuO2 after O2, by 0.74 eV an atom; and C after CH3OH, by 0.26 eV an atom. The model keeps such atoms on top, for another dose to remove, so a real film may be less pure, or that solid. The precursor's carbon has no sink in the model's main runs, so any that stays shuts the face, and limits the growth by assumption. A lack of deposition by the precursor alone, or a window's upper end, is therefore no sign that it's stable. In the other limit, if its carbon can also become graphite with no barrier, which may be too easy, the precursor alone first goes on depositing at 300 °C in rev-vdW-DF2. Only bare C atoms and chains become graphite, so any other fragments can jam the face, and delay that by over 100 K. RuO2 leaves as fast as its vapour pressure in the model allows at 500 °C in RPBE. That rate is an upper bound, and the pressure can be several powers of ten off, so any etching, onset or end of growth there is unsure.", "rev-vdW-DF2": 348.0, "RPBE": 423.0}, {"member": "Ru3(CO)12", "note": "Perhaps lower in rev-vdW-DF2, optB88-vdW and RPBE. With shared crowding, none. How much of it would form wasn't calculated. At 75 °C rev-vdW-DF2 favours solid RuO2 after O2, by 0.86 eV an atom. The model keeps such atoms on top, for another dose to remove, so a real film may be less pure, or that solid. The precursor's carbon has no sink in the model's main runs, so any that stays shuts the face, and limits the growth by assumption. A lack of deposition by the precursor alone, or a window's upper end, is therefore no sign that it's stable. In the other limit, if its carbon can also become graphite with no barrier, which may be too easy, the precursor alone first goes on depositing at 100 °C in rev-vdW-DF2. Only bare C atoms and chains become graphite, so any other fragments can jam the face, and delay that by over 100 K. RuO2 leaves as fast as its vapour pressure in the model allows at 500 °C in RPBE. That rate is an upper bound, and the pressure can be several powers of ten off, so any etching, onset or end of growth there is unsure.", "r²SCAN+rVV10": 348.0}, {"member": "RuCl4", "note": "None up to 923 K in r²SCAN+rVV10, optB88-vdW and RPBE. The cycles already deposit from 773 K in rev-vdW-DF2 (solid RuO2), 923 K in r²SCAN+rVV10 (solid RuO2) and 773 K in optB88-vdW (solid RuO2), and only the favouring of that solid keeps this from counting. How much of it would form wasn't calculated. RuCl3 (which is assumed to be as volatile as RuI3) or RuO2 leaves as fast as its vapour pressure in the model allows at 400 to 600 °C in rev-vdW-DF2; 350 to 600 °C in r²SCAN+rVV10; 425 to 625 °C in optB88-vdW; 500 °C in RPBE. That rate is an upper bound, and the pressure can be several powers of ten off, so any etching, onset or end of growth there is unsure. Each functional takes free RuCl4 at its own lowest spin, with 0 unpaired electrons in rev-vdW-DF2, but 4 in r²SCAN+rVV10. On the face they all began from rev-vdW-DF2's spin, so one that favours another may bind it too weakly, by up to several tenths of an eV. Up to 400 °C the film is etched as RuO4 in only some functionals (350 °C in RPBE), so that may be their error. Up to 400 °C the film is etched as RuCl3 (which is assumed to be as volatile as RuI3) in only some functionals (375 to 400 °C in RPBE), so that may be their error.", "rev-vdW-DF2": 848.0}, {"member": "RuCp2", "note": "None up to 923 K in RPBE. With shared crowding, none. The cycles already deposit from 498 K in optB88-vdW (solid C), and only the favouring of that solid keeps this from counting. How much of it would form wasn't calculated. At 325 °C rev-vdW-DF2 favours solid C after RuCp2, by 0.85 eV an atom; and RuO2 after O2, by 0.66 eV an atom; and C after CH3OH, by 0.33 eV an atom. The model keeps such atoms on top, for another dose to remove, so a real film may be less pure, or that solid. The precursor's carbon has no sink in the model's main runs, so any that stays shuts the face, and limits the growth by assumption. A lack of deposition by the precursor alone, or a window's upper end, is therefore no sign that it's stable. In the other limit, if its carbon can also become graphite with no barrier, which may be too easy, the precursor alone first goes on depositing at 375 °C in rev-vdW-DF2. Only bare C atoms and chains become graphite, so any other fragments can jam the face, and delay that by over 100 K. RuO2 leaves as fast as its vapour pressure in the model allows at 500 °C in RPBE. That rate is an upper bound, and the pressure can be several powers of ten off, so any etching, onset or end of growth there is unsure. At 225 °C in optB88-vdW the cycles don't settle, but swing, and their mean is given. Such swings need the model's uniform layer, and may not be real. Up to 400 °C the film is etched as RuO4 in only some functionals (325 to 400 °C in RPBE), so that may be their error.", "rev-vdW-DF2": 498.0}, {"member": "RuH2(PF3)4", "note": "None up to 923 K in RPBE. Perhaps lower in r²SCAN+rVV10. With shared crowding, none. How much of it would form wasn't calculated. RuO2 leaves as fast as its vapour pressure in the model allows at 500 °C in RPBE. That rate is an upper bound, and the pressure can be several powers of ten off, so any etching, onset or end of growth there is unsure. At 275 °C in r²SCAN+rVV10; 250 °C in optB88-vdW the cycles don't settle, but swing, and their mean is given. Such swings need the model's uniform layer, and may not be real. Up to 400 °C the film is etched as RuO4 in only some functionals (325 to 400 °C in RPBE), so that may be their error.", "optB88-vdW": 348.0}, {"member": "[RuCl2(CO)3]2", "note": "None up to 923 K in r²SCAN+rVV10 and RPBE. The cycles already deposit from 898 K in r²SCAN+rVV10 (solid RuO2) and 773 K in optB88-vdW (solid RuO2), and only the favouring of that solid keeps this from counting. How much of it would form wasn't calculated. The precursor's carbon has no sink in the model's main runs, so any that stays shuts the face, and limits the growth by assumption. A lack of deposition by the precursor alone, or a window's upper end, is therefore no sign that it's stable. In the other limit, if its carbon can also become graphite with no barrier, which may be too easy, the precursor alone first goes on depositing at 300 °C in rev-vdW-DF2. Only bare C atoms and chains become graphite, so any other fragments can jam the face, and delay that by over 100 K. RuCl3 (which is assumed to be as volatile as RuI3) or RuO2 leaves as fast as its vapour pressure in the model allows at 425 to 475 °C in rev-vdW-DF2; 375 to 550 °C in r²SCAN+rVV10; 425 to 525 °C in optB88-vdW; 500 °C in RPBE. That rate is an upper bound, and the pressure can be several powers of ten off, so any etching, onset or end of growth there is unsure. Up to 400 °C the film is etched as RuO4 in only some functionals (350 to 400 °C in RPBE), so that may be their error.", "rev-vdW-DF2": 798.0, "optB88-vdW": 823.0}]}, {"quantity": "the lowest temperature at which the precursor by itself goes on depositing its metal, or a carbide, nitride, oxide or phosphide of it, in K", "methods_and_checks": ["Our own mean-field simulations of thermal ALD on one face of the film, every 25 °C from 50 to 650 °C, with rate constants from plane-wave DFT: rev-vdW-DF2's structures and vibrations, and each functional's single points. Doses are 10 Pa of the precursor for 2 s and 100 Pa of each co-reactant for 10 s. optB88-vdW is close kin to rev-vdW-DF2, and RPBE has no dispersion, which can give a molecule a false barrier to landing. The model has only the film's own surface and buries free carbon only where a quantity says so, so it can miss the decomposition that ends a real window. It assumes that by-products never return, so that an uphill cycle can run, that a dose of Si or B limits itself, and that just one layer of a compound film can react in a cycle, and mixes freely. It also assumes that H and a co-reactant's own species don't crowd the precursor's, though in DFT's layers they do. Many windows rest on that, so a note gives rev-vdW-DF2's value with shared crowding where it differs. Each cycle has its own list of steps, whose choice can change a carbon-bearing precursor's growth hundreds of times, and decide whether there is any. A full layer can jam, since a step's products need their whole size in it, which can give a false lack of growth. Growth counts as the film's where it's near its composition, the precursor doesn't go on depositing with its residues, and no one foreign solid stays favoured, with over one atom a nm² of its foreign elements on the face, through all the doses (in unlimited growth, the precursor's) of the last cycle, or of most of the last ones where they swing. One usually is after some dose, so a real film may be impure. Growth doesn't count as self-limited where a longer dose of the precursor, or of a co-reactant with Al or Zn, was found to raise the deposit steeply, to several layers. All four functionals put every checked deposition from a halide, a carbonyl or RuO4 too far uphill, by about half of its enthalpy's mean size, so a lack of growth, or etching, may be false even where they agree. This model missed our pass mark against published processes (70% of each outcome right, and temperatures within 50 K, better than guessing their median and 75% in order). So did an earlier version, whose cases guided its changes. It ran at its own doses, on flat faces, and is fitted to no case, but wasn't built blind to any. Growth counted, self-limited or not, at any temperature that the paper tried, unless one foreign solid stayed favoured. The figures are rev-vdW-DF2's. Its new cases are too few for a pass. Of 6 processes that grew the metal, it grew it in 3, but all of those are just old cases with one more dose. In 6 that grew an oxide or a nitride, it grew no metal, but nothing else either. For 7 precursors, its temperatures of decomposition were a mean 219 K from the published ones (42% of the absolute temperature; +162 K with its sign), or 120 K (23%; +40 K) if their carbon can become graphite, against 85 K for guessing their median. Many of the published ones are only upper bounds, and one is disputed. On the old cases, which are no test of the changes, it grew the metal in 19 of the 24 that did (RPBE in 4, and rev-vdW-DF2 in 2 if every adsorbate crowds every other), and wrongly in 3 of the 11 that didn't. It was off by 78 K (16%; +58 K) in 18 lowest reported temperatures of growth, against 47 K for guessing, and by 267 K (50%; +255 K) in 8 of decomposition, or 126 K (24%; +37 K) with graphite, against 86 K. Temperatures outside 50 to 650 °C count as those ends, and without graphite 9 of the 15 precursors didn't decompose below 650 °C. Most of the processes that grew the metal burn the ligands of Ru, Rh or Ir, and none confirms the model's growth from a chloride, or of a silicide or an aluminide. The model also missed our pass mark on published processes for Co, Cu, Ni, Pt, W and four nitrides, with no silicide or aluminide among them. They were listed beforehand, but the model was then changed after runs on closely related cycles, and a few weren't calculated. In rev-vdW-DF2 it grew the metal in 13 of 15 that did (7 if every adsorbate crowds every other, and 4 in RPBE), though two of those were only a Cu precursor's own decomposition. The count stayed at 13 until more of nitrogen's steps were added, which made it 14, but that came after these results had been seen, so the gain is no test. It grew the metal in just 2 of 12 more that had been set aside as poorer tests. It grew a conducting nitride in 2 of 10 that did, and only from 450 °C. Of 28 that gave an oxide, another nitride or nothing, it wrongly grew the conductor in 11 (4 with that crowding), and nothing in 14. With O₂ or O₃ as the only co-reactant, all 12 processes of Co, Cu, Ni and W really gave oxides, but it gave the metal in 7. It was off by a mean 122 K (23% of the absolute temperature; +89 K with its sign) in 11 lowest reported temperatures of growth, most of all on the nitrides, against 79 K for guessing their median. In 11 temperatures of decomposition, many only bounds and none on Cu or Ni, it was off by 264 K (51%; +264 K), or 135 K (26%; +84 K) with graphite, against 66 K. Those figures count as 650 °C the 2 that didn't grow below that, and the 7 that didn't decompose (1 with graphite)."], "members": [{"member": "Ru(C2H5)Cp(CO)2", "note": "No temperature can be given in rev-vdW-DF2, r²SCAN+rVV10, optB88-vdW and RPBE. The precursor's carbon has no sink in the model's main runs, so any that stays shuts the face, and limits the growth by assumption. A lack of deposition by the precursor alone, or a window's upper end, is therefore no sign that it's stable. In the other limit, if its carbon can also become graphite with no barrier, which may be too easy, the precursor alone first goes on depositing at 375 °C in rev-vdW-DF2. Only bare C atoms and chains become graphite, so any other fragments can jam the face, and delay that by over 100 K."}, {"member": "Ru(C6H6)(chd)", "note": "No temperature can be given in RPBE. Perhaps lower in rev-vdW-DF2, r²SCAN+rVV10 and optB88-vdW. Its outcome depends on steps whose tops weren't found. The precursor's carbon has no sink in the model's main runs, so any that stays shuts the face, and limits the growth by assumption. A lack of deposition by the precursor alone, or a window's upper end, is therefore no sign that it's stable. In the other limit, if its carbon can also become graphite with no barrier, which may be too easy, the precursor alone first goes on depositing at 50 °C in rev-vdW-DF2. Only bare C atoms and chains become graphite, so any other fragments can jam the face, and delay that by over 100 K."}, {"member": "Ru(C6H6)(tmm)", "note": "No temperature can be given in rev-vdW-DF2, r²SCAN+rVV10, optB88-vdW and RPBE. The precursor's carbon has no sink in the model's main runs, so any that stays shuts the face, and limits the growth by assumption. A lack of deposition by the precursor alone, or a window's upper end, is therefore no sign that it's stable. In the other limit, if its carbon can also become graphite with no barrier, which may be too easy, the precursor alone first goes on depositing at 275 °C in rev-vdW-DF2. Only bare C atoms and chains become graphite, so any other fragments can jam the face, and delay that by over 100 K."}, {"member": "Ru(CH2CHCH2)2(cod)", "note": "No temperature can be given in rev-vdW-DF2, r²SCAN+rVV10, optB88-vdW and RPBE. The precursor's carbon has no sink in the model's main runs, so any that stays shuts the face, and limits the growth by assumption. A lack of deposition by the precursor alone, or a window's upper end, is therefore no sign that it's stable. In the other limit, if its carbon can also become graphite with no barrier, which may be too easy, the precursor alone first goes on depositing at 350 °C in rev-vdW-DF2. Only bare C atoms and chains become graphite, so any other fragments can jam the face, and delay that by over 100 K."}, {"member": "Ru(CH2CHCHCH2)(CO)3", "note": "No temperature can be given in r²SCAN+rVV10 and RPBE. With shared crowding, 873 K. As the precursor lands, a ligand already lets go of much of its hold on the metal, so its binding includes that, and its first barriers aren't those of the whole molecule. Whether a search finds such a form is partly chance, and can make similar precursors' binding differ by over 2 eV. The precursor's carbon has no sink in the model's main runs, so any that stays shuts the face, and limits the growth by assumption. A lack of deposition by the precursor alone, or a window's upper end, is therefore no sign that it's stable. In the other limit, if its carbon can also become graphite with no barrier, which may be too easy, the precursor alone first goes on depositing at 250 °C in rev-vdW-DF2. Only bare C atoms and chains become graphite, so any other fragments can jam the face, and delay that by over 100 K.", "rev-vdW-DF2": 898.0, "optB88-vdW": 848.0}, {"member": "Ru(CH2CHCHCH2)(PhEt)", "note": "No temperature can be given in rev-vdW-DF2, r²SCAN+rVV10, optB88-vdW and RPBE. As the precursor lands, a ligand already lets go of much of its hold on the metal, so its binding includes that, and its first barriers aren't those of the whole molecule. Whether a search finds such a form is partly chance, and can make similar precursors' binding differ by over 2 eV. The precursor's carbon has no sink in the model's main runs, so any that stays shuts the face, and limits the growth by assumption. A lack of deposition by the precursor alone, or a window's upper end, is therefore no sign that it's stable. Only bare C atoms and chains become graphite, so any other fragments can jam the face, and delay that by over 100 K."}, {"member": "Ru(CH3)Cp(CO)2", "note": "No temperature can be given in rev-vdW-DF2, r²SCAN+rVV10, optB88-vdW and RPBE. The precursor's carbon has no sink in the model's main runs, so any that stays shuts the face, and limits the growth by assumption. A lack of deposition by the precursor alone, or a window's upper end, is therefore no sign that it's stable. In the other limit, if its carbon can also become graphite with no barrier, which may be too easy, the precursor alone first goes on depositing at 400 °C in rev-vdW-DF2. Only bare C atoms and chains become graphite, so any other fragments can jam the face, and delay that by over 100 K."}, {"member": "Ru(CO)5", "note": "Perhaps lower in optB88-vdW and RPBE. The precursor's carbon has no sink in the model's main runs, so any that stays shuts the face, and limits the growth by assumption. A lack of deposition by the precursor alone, or a window's upper end, is therefore no sign that it's stable. In the other limit, if its carbon can also become graphite with no barrier, which may be too easy, the precursor alone first goes on depositing at 75 °C in rev-vdW-DF2. Only bare C atoms and chains become graphite, so any other fragments can jam the face, and delay that by over 100 K.", "rev-vdW-DF2": 348.0, "r²SCAN+rVV10": 398.0}, {"member": "Ru(EtCp)(dmpd)", "note": "No temperature can be given in rev-vdW-DF2, r²SCAN+rVV10, optB88-vdW and RPBE. The precursor's carbon has no sink in the model's main runs, so any that stays shuts the face, and limits the growth by assumption. A lack of deposition by the precursor alone, or a window's upper end, is therefore no sign that it's stable. In the other limit, if its carbon can also become graphite with no barrier, which may be too easy, the precursor alone first goes on depositing at 250 °C in rev-vdW-DF2. Only bare C atoms and chains become graphite, so any other fragments can jam the face, and delay that by over 100 K."}, {"member": "Ru(EtCp)2", "note": "No temperature can be given in rev-vdW-DF2, r²SCAN+rVV10, optB88-vdW and RPBE. The precursor's carbon has no sink in the model's main runs, so any that stays shuts the face, and limits the growth by assumption. A lack of deposition by the precursor alone, or a window's upper end, is therefore no sign that it's stable. In the other limit, if its carbon can also become graphite with no barrier, which may be too easy, the precursor alone first goes on depositing at 250 °C in rev-vdW-DF2. Only bare C atoms and chains become graphite, so any other fragments can jam the face, and delay that by over 100 K."}, {"member": "Ru(Me-amd)2(CO)2", "note": "No temperature can be given in rev-vdW-DF2, r²SCAN+rVV10, optB88-vdW and RPBE. As the precursor lands, a ligand already lets go of much of its hold on the metal, so its binding includes that, and its first barriers aren't those of the whole molecule. Whether a search finds such a form is partly chance, and can make similar precursors' binding differ by over 2 eV. The precursor's carbon has no sink in the model's main runs, so any that stays shuts the face, and limits the growth by assumption. A lack of deposition by the precursor alone, or a window's upper end, is therefore no sign that it's stable. Only bare C atoms and chains become graphite, so any other fragments can jam the face, and delay that by over 100 K."}, {"member": "Ru(MeCp)2", "note": "No temperature can be given in rev-vdW-DF2, r²SCAN+rVV10, optB88-vdW and RPBE. The precursor's carbon has no sink in the model's main runs, so any that stays shuts the face, and limits the growth by assumption. A lack of deposition by the precursor alone, or a window's upper end, is therefore no sign that it's stable. In the other limit, if its carbon can also become graphite with no barrier, which may be too easy, the precursor alone first goes on depositing at 375 °C in rev-vdW-DF2. Only bare C atoms and chains become graphite, so any other fragments can jam the face, and delay that by over 100 K."}, {"member": "Ru(PF3)5", "note": "None up to 923 K in rev-vdW-DF2 and RPBE.", "r²SCAN+rVV10": 748.0, "optB88-vdW": 648.0}, {"member": "Ru(PhEt)(chd)", "note": "No temperature can be given in rev-vdW-DF2, r²SCAN+rVV10 and RPBE. The precursor's carbon has no sink in the model's main runs, so any that stays shuts the face, and limits the growth by assumption. A lack of deposition by the precursor alone, or a window's upper end, is therefore no sign that it's stable. In the other limit, if its carbon can also become graphite with no barrier, which may be too easy, the precursor alone first goes on depositing at 225 °C in rev-vdW-DF2. Only bare C atoms and chains become graphite, so any other fragments can jam the face, and delay that by over 100 K.", "optB88-vdW": 773.0}, {"member": "Ru(acac)2(CO)2", "note": "No temperature can be given in rev-vdW-DF2, r²SCAN+rVV10, optB88-vdW and RPBE. The precursor's carbon has no sink in the model's main runs, so any that stays shuts the face, and limits the growth by assumption. A lack of deposition by the precursor alone, or a window's upper end, is therefore no sign that it's stable. Only bare C atoms and chains become graphite, so any other fragments can jam the face, and delay that by over 100 K."}, {"member": "Ru(acac)3", "note": "No temperature can be given in rev-vdW-DF2, r²SCAN+rVV10, optB88-vdW and RPBE. The precursor's carbon has no sink in the model's main runs, so any that stays shuts the face, and limits the growth by assumption. A lack of deposition by the precursor alone, or a window's upper end, is therefore no sign that it's stable. Only bare C atoms and chains become graphite, so any other fragments can jam the face, and delay that by over 100 K."}, {"member": "Ru(chd)(CO)3", "note": "The precursor's carbon has no sink in the model's main runs, so any that stays shuts the face, and limits the growth by assumption. A lack of deposition by the precursor alone, or a window's upper end, is therefore no sign that it's stable. In the other limit, if its carbon can also become graphite with no barrier, which may be too easy, the precursor alone first goes on depositing at 100 °C in rev-vdW-DF2. Only bare C atoms and chains become graphite, so any other fragments can jam the face, and delay that by over 100 K.", "optB88-vdW": 348.0}, {"member": "Ru(cod)(CO)3", "note": "No temperature can be given in rev-vdW-DF2, r²SCAN+rVV10 and RPBE. The precursor's carbon has no sink in the model's main runs, so any that stays shuts the face, and limits the growth by assumption. A lack of deposition by the precursor alone, or a window's upper end, is therefore no sign that it's stable. In the other limit, if its carbon can also become graphite with no barrier, which may be too easy, the precursor alone first goes on depositing at 325 °C in rev-vdW-DF2. Only bare C atoms and chains become graphite, so any other fragments can jam the face, and delay that by over 100 K.", "optB88-vdW": 923.0}, {"member": "Ru(cymene)(chd)", "note": "No temperature can be given in rev-vdW-DF2, r²SCAN+rVV10, optB88-vdW and RPBE. The precursor's carbon has no sink in the model's main runs, so any that stays shuts the face, and limits the growth by assumption. A lack of deposition by the precursor alone, or a window's upper end, is therefore no sign that it's stable. In the other limit, if its carbon can also become graphite with no barrier, which may be too easy, the precursor alone first goes on depositing at 250 °C in rev-vdW-DF2. Only bare C atoms and chains become graphite, so any other fragments can jam the face, and delay that by over 100 K."}, {"member": "Ru(cymene)(tmm)", "note": "No temperature can be given in rev-vdW-DF2, r²SCAN+rVV10, optB88-vdW and RPBE. The precursor's carbon has no sink in the model's main runs, so any that stays shuts the face, and limits the growth by assumption. A lack of deposition by the precursor alone, or a window's upper end, is therefore no sign that it's stable. In the other limit, if its carbon can also become graphite with no barrier, which may be too easy, the precursor alone first goes on depositing at 250 °C in rev-vdW-DF2. Only bare C atoms and chains become graphite, so any other fragments can jam the face, and delay that by over 100 K."}, {"member": "Ru(dmbd)(CO)3", "note": "No temperature can be given in RPBE. With shared crowding, 673 K. The precursor's carbon has no sink in the model's main runs, so any that stays shuts the face, and limits the growth by assumption. A lack of deposition by the precursor alone, or a window's upper end, is therefore no sign that it's stable. In the other limit, if its carbon can also become graphite with no barrier, which may be too easy, the precursor alone first goes on depositing at 275 °C in rev-vdW-DF2. Only bare C atoms and chains become graphite, so any other fragments can jam the face, and delay that by over 100 K.", "rev-vdW-DF2": 698.0, "r²SCAN+rVV10": 723.0, "optB88-vdW": 673.0}, {"member": "Ru(dmpd)2", "note": "No temperature can be given in rev-vdW-DF2, r²SCAN+rVV10, optB88-vdW and RPBE. The precursor's carbon has no sink in the model's main runs, so any that stays shuts the face, and limits the growth by assumption. A lack of deposition by the precursor alone, or a window's upper end, is therefore no sign that it's stable. Only bare C atoms and chains become graphite, so any other fragments can jam the face, and delay that by over 100 K."}, {"member": "Ru(hfac)2(CO)2", "note": "No temperature can be given in rev-vdW-DF2, r²SCAN+rVV10, optB88-vdW and RPBE. The precursor's carbon has no sink in the model's main runs, so any that stays shuts the face, and limits the growth by assumption. A lack of deposition by the precursor alone, or a window's upper end, is therefore no sign that it's stable. In the other limit, if its carbon can also become graphite with no barrier, which may be too easy, the precursor alone still stops up to 650 °C in rev-vdW-DF2. Other residues, or fragments that don't reach bare C, can still shut the face, so that is no sign of stability either."}, {"member": "Ru(tmm)(CO)3", "note": "No temperature can be given in RPBE. With shared crowding, 598 K. The precursor's carbon has no sink in the model's main runs, so any that stays shuts the face, and limits the growth by assumption. A lack of deposition by the precursor alone, or a window's upper end, is therefore no sign that it's stable. In the other limit, if its carbon can also become graphite with no barrier, which may be too easy, the precursor alone first goes on depositing at 300 °C in rev-vdW-DF2. Only bare C atoms and chains become graphite, so any other fragments can jam the face, and delay that by over 100 K.", "rev-vdW-DF2": 623.0, "r²SCAN+rVV10": 648.0, "optB88-vdW": 598.0}, {"member": "Ru3(CO)12", "note": "Perhaps lower in RPBE. The precursor's carbon has no sink in the model's main runs, so any that stays shuts the face, and limits the growth by assumption. A lack of deposition by the precursor alone, or a window's upper end, is therefore no sign that it's stable. In the other limit, if its carbon can also become graphite with no barrier, which may be too easy, the precursor alone first goes on depositing at 100 °C in rev-vdW-DF2. Only bare C atoms and chains become graphite, so any other fragments can jam the face, and delay that by over 100 K.", "r²SCAN+rVV10": 398.0, "optB88-vdW": 348.0}, {"member": "RuCl4", "note": "RuCl3 (which is assumed to be as volatile as RuI3) leaves as fast as its vapour pressure in the model allows at 400 to 575 °C in rev-vdW-DF2; 350 to 600 °C in r²SCAN+rVV10; 425 to 625 °C in optB88-vdW. That rate is an upper bound, and the pressure can be several powers of ten off, so any etching, onset or end of growth there is unsure. Each functional takes free RuCl4 at its own lowest spin, with 0 unpaired electrons in rev-vdW-DF2, but 4 in r²SCAN+rVV10. On the face they all began from rev-vdW-DF2's spin, so one that favours another may bind it too weakly, by up to several tenths of an eV.", "rev-vdW-DF2": 498.0, "r²SCAN+rVV10": 573.0, "optB88-vdW": 498.0, "RPBE": 698.0}, {"member": "RuCp2", "note": "No temperature can be given in rev-vdW-DF2, r²SCAN+rVV10, optB88-vdW and RPBE. The precursor's carbon has no sink in the model's main runs, so any that stays shuts the face, and limits the growth by assumption. A lack of deposition by the precursor alone, or a window's upper end, is therefore no sign that it's stable. In the other limit, if its carbon can also become graphite with no barrier, which may be too easy, the precursor alone first goes on depositing at 375 °C in rev-vdW-DF2. Only bare C atoms and chains become graphite, so any other fragments can jam the face, and delay that by over 100 K."}, {"member": "RuH2(PF3)4", "note": "None up to 923 K in RPBE. Perhaps lower in rev-vdW-DF2, r²SCAN+rVV10 and optB88-vdW."}, {"member": "[RuCl2(CO)3]2", "note": "The precursor's carbon has no sink in the model's main runs, so any that stays shuts the face, and limits the growth by assumption. A lack of deposition by the precursor alone, or a window's upper end, is therefore no sign that it's stable. In the other limit, if its carbon can also become graphite with no barrier, which may be too easy, the precursor alone first goes on depositing at 300 °C in rev-vdW-DF2. Only bare C atoms and chains become graphite, so any other fragments can jam the face, and delay that by over 100 K. RuCl3 (which is assumed to be as volatile as RuI3) leaves as fast as its vapour pressure in the model allows at 425 to 475 °C in rev-vdW-DF2; 375 to 550 °C in r²SCAN+rVV10; 425 to 525 °C in optB88-vdW. That rate is an upper bound, and the pressure can be several powers of ten off, so any etching, onset or end of growth there is unsure.", "rev-vdW-DF2": 573.0, "r²SCAN+rVV10": 623.0, "optB88-vdW": 598.0, "RPBE": 623.0}]}, {"quantity": "the lowest temperature at which one dose of the precursor by itself leaves a C atom a nm² in broken ligands, in K", "methods_and_checks": ["Our own mean-field simulations of thermal ALD on one face of the film, every 25 °C from 50 to 650 °C, with rate constants from plane-wave DFT: rev-vdW-DF2's structures and vibrations, and each functional's single points. Doses are 10 Pa of the precursor for 2 s and 100 Pa of each co-reactant for 10 s. optB88-vdW is close kin to rev-vdW-DF2, and RPBE has no dispersion, which can give a molecule a false barrier to landing. The model has only the film's own surface and buries free carbon only where a quantity says so, so it can miss the decomposition that ends a real window. It assumes that by-products never return, so that an uphill cycle can run, that a dose of Si or B limits itself, and that just one layer of a compound film can react in a cycle, and mixes freely. It also assumes that H and a co-reactant's own species don't crowd the precursor's, though in DFT's layers they do. Many windows rest on that, so a note gives rev-vdW-DF2's value with shared crowding where it differs. Each cycle has its own list of steps, whose choice can change a carbon-bearing precursor's growth hundreds of times, and decide whether there is any. A full layer can jam, since a step's products need their whole size in it, which can give a false lack of growth. Growth counts as the film's where it's near its composition, the precursor doesn't go on depositing with its residues, and no one foreign solid stays favoured, with over one atom a nm² of its foreign elements on the face, through all the doses (in unlimited growth, the precursor's) of the last cycle, or of most of the last ones where they swing. One usually is after some dose, so a real film may be impure. Growth doesn't count as self-limited where a longer dose of the precursor, or of a co-reactant with Al or Zn, was found to raise the deposit steeply, to several layers. All four functionals put every checked deposition from a halide, a carbonyl or RuO4 too far uphill, by about half of its enthalpy's mean size, so a lack of growth, or etching, may be false even where they agree. This model missed our pass mark against published processes (70% of each outcome right, and temperatures within 50 K, better than guessing their median and 75% in order). So did an earlier version, whose cases guided its changes. It ran at its own doses, on flat faces, and is fitted to no case, but wasn't built blind to any. Growth counted, self-limited or not, at any temperature that the paper tried, unless one foreign solid stayed favoured. The figures are rev-vdW-DF2's. Its new cases are too few for a pass. Of 6 processes that grew the metal, it grew it in 3, but all of those are just old cases with one more dose. In 6 that grew an oxide or a nitride, it grew no metal, but nothing else either. For 7 precursors, its temperatures of decomposition were a mean 219 K from the published ones (42% of the absolute temperature; +162 K with its sign), or 120 K (23%; +40 K) if their carbon can become graphite, against 85 K for guessing their median. Many of the published ones are only upper bounds, and one is disputed. On the old cases, which are no test of the changes, it grew the metal in 19 of the 24 that did (RPBE in 4, and rev-vdW-DF2 in 2 if every adsorbate crowds every other), and wrongly in 3 of the 11 that didn't. It was off by 78 K (16%; +58 K) in 18 lowest reported temperatures of growth, against 47 K for guessing, and by 267 K (50%; +255 K) in 8 of decomposition, or 126 K (24%; +37 K) with graphite, against 86 K. Temperatures outside 50 to 650 °C count as those ends, and without graphite 9 of the 15 precursors didn't decompose below 650 °C. Most of the processes that grew the metal burn the ligands of Ru, Rh or Ir, and none confirms the model's growth from a chloride, or of a silicide or an aluminide. The model also missed our pass mark on published processes for Co, Cu, Ni, Pt, W and four nitrides, with no silicide or aluminide among them. They were listed beforehand, but the model was then changed after runs on closely related cycles, and a few weren't calculated. In rev-vdW-DF2 it grew the metal in 13 of 15 that did (7 if every adsorbate crowds every other, and 4 in RPBE), though two of those were only a Cu precursor's own decomposition. The count stayed at 13 until more of nitrogen's steps were added, which made it 14, but that came after these results had been seen, so the gain is no test. It grew the metal in just 2 of 12 more that had been set aside as poorer tests. It grew a conducting nitride in 2 of 10 that did, and only from 450 °C. Of 28 that gave an oxide, another nitride or nothing, it wrongly grew the conductor in 11 (4 with that crowding), and nothing in 14. With O₂ or O₃ as the only co-reactant, all 12 processes of Co, Cu, Ni and W really gave oxides, but it gave the metal in 7. It was off by a mean 122 K (23% of the absolute temperature; +89 K with its sign) in 11 lowest reported temperatures of growth, most of all on the nitrides, against 79 K for guessing their median. In 11 temperatures of decomposition, many only bounds and none on Cu or Ni, it was off by 264 K (51%; +264 K), or 135 K (26%; +84 K) with graphite, against 66 K. Those figures count as 650 °C the 2 that didn't grow below that, and the 7 that didn't decompose (1 with graphite)."], "members": [{"member": "Ru(C2H5)Cp(CO)2", "note": "Perhaps lower in rev-vdW-DF2, r²SCAN+rVV10, optB88-vdW and RPBE. The precursor's carbon has no sink in the model's main runs, so any that stays shuts the face, and limits the growth by assumption. A lack of deposition by the precursor alone, or a window's upper end, is therefore no sign that it's stable. In the other limit, if its carbon can also become graphite with no barrier, which may be too easy, the precursor alone first goes on depositing at 375 °C in rev-vdW-DF2. Only bare C atoms and chains become graphite, so any other fragments can jam the face, and delay that by over 100 K."}, {"member": "Ru(C6H6)(chd)", "note": "None up to 923 K in RPBE. Perhaps lower in rev-vdW-DF2, r²SCAN+rVV10 and optB88-vdW. Its outcome depends on steps whose tops weren't found. The precursor's carbon has no sink in the model's main runs, so any that stays shuts the face, and limits the growth by assumption. A lack of deposition by the precursor alone, or a window's upper end, is therefore no sign that it's stable. In the other limit, if its carbon can also become graphite with no barrier, which may be too easy, the precursor alone first goes on depositing at 50 °C in rev-vdW-DF2. Only bare C atoms and chains become graphite, so any other fragments can jam the face, and delay that by over 100 K."}, {"member": "Ru(C6H6)(tmm)", "note": "None up to 923 K in RPBE. Perhaps lower in rev-vdW-DF2, r²SCAN+rVV10 and optB88-vdW. The precursor's carbon has no sink in the model's main runs, so any that stays shuts the face, and limits the growth by assumption. A lack of deposition by the precursor alone, or a window's upper end, is therefore no sign that it's stable. In the other limit, if its carbon can also become graphite with no barrier, which may be too easy, the precursor alone first goes on depositing at 275 °C in rev-vdW-DF2. Only bare C atoms and chains become graphite, so any other fragments can jam the face, and delay that by over 100 K."}, {"member": "Ru(CH2CHCH2)2(cod)", "note": "None up to 923 K in RPBE. Perhaps lower in rev-vdW-DF2, r²SCAN+rVV10 and optB88-vdW. The precursor's carbon has no sink in the model's main runs, so any that stays shuts the face, and limits the growth by assumption. A lack of deposition by the precursor alone, or a window's upper end, is therefore no sign that it's stable. In the other limit, if its carbon can also become graphite with no barrier, which may be too easy, the precursor alone first goes on depositing at 350 °C in rev-vdW-DF2. Only bare C atoms and chains become graphite, so any other fragments can jam the face, and delay that by over 100 K."}, {"member": "Ru(CH2CHCHCH2)(CO)3", "note": "Perhaps lower in rev-vdW-DF2, r²SCAN+rVV10, optB88-vdW and RPBE. As the precursor lands, a ligand already lets go of much of its hold on the metal, so its binding includes that, and its first barriers aren't those of the whole molecule. Whether a search finds such a form is partly chance, and can make similar precursors' binding differ by over 2 eV. The precursor's carbon has no sink in the model's main runs, so any that stays shuts the face, and limits the growth by assumption. A lack of deposition by the precursor alone, or a window's upper end, is therefore no sign that it's stable. In the other limit, if its carbon can also become graphite with no barrier, which may be too easy, the precursor alone first goes on depositing at 250 °C in rev-vdW-DF2. Only bare C atoms and chains become graphite, so any other fragments can jam the face, and delay that by over 100 K."}, {"member": "Ru(CH2CHCHCH2)(PhEt)", "note": "Perhaps lower in rev-vdW-DF2, r²SCAN+rVV10, optB88-vdW and RPBE. As the precursor lands, a ligand already lets go of much of its hold on the metal, so its binding includes that, and its first barriers aren't those of the whole molecule. Whether a search finds such a form is partly chance, and can make similar precursors' binding differ by over 2 eV. The precursor's carbon has no sink in the model's main runs, so any that stays shuts the face, and limits the growth by assumption. A lack of deposition by the precursor alone, or a window's upper end, is therefore no sign that it's stable. Only bare C atoms and chains become graphite, so any other fragments can jam the face, and delay that by over 100 K."}, {"member": "Ru(CH3)Cp(CO)2", "note": "Perhaps lower in rev-vdW-DF2, r²SCAN+rVV10, optB88-vdW and RPBE. The precursor's carbon has no sink in the model's main runs, so any that stays shuts the face, and limits the growth by assumption. A lack of deposition by the precursor alone, or a window's upper end, is therefore no sign that it's stable. In the other limit, if its carbon can also become graphite with no barrier, which may be too easy, the precursor alone first goes on depositing at 400 °C in rev-vdW-DF2. Only bare C atoms and chains become graphite, so any other fragments can jam the face, and delay that by over 100 K."}, {"member": "Ru(CO)5", "note": "None up to 923 K in RPBE. The precursor's carbon has no sink in the model's main runs, so any that stays shuts the face, and limits the growth by assumption. A lack of deposition by the precursor alone, or a window's upper end, is therefore no sign that it's stable. In the other limit, if its carbon can also become graphite with no barrier, which may be too easy, the precursor alone first goes on depositing at 75 °C in rev-vdW-DF2. Only bare C atoms and chains become graphite, so any other fragments can jam the face, and delay that by over 100 K.", "rev-vdW-DF2": 848.0, "r²SCAN+rVV10": 898.0, "optB88-vdW": 848.0}, {"member": "Ru(EtCp)(dmpd)", "note": "None up to 923 K in RPBE. Perhaps lower in rev-vdW-DF2, r²SCAN+rVV10 and optB88-vdW. The precursor's carbon has no sink in the model's main runs, so any that stays shuts the face, and limits the growth by assumption. A lack of deposition by the precursor alone, or a window's upper end, is therefore no sign that it's stable. In the other limit, if its carbon can also become graphite with no barrier, which may be too easy, the precursor alone first goes on depositing at 250 °C in rev-vdW-DF2. Only bare C atoms and chains become graphite, so any other fragments can jam the face, and delay that by over 100 K."}, {"member": "Ru(EtCp)2", "note": "None up to 923 K in RPBE. Perhaps lower in rev-vdW-DF2, r²SCAN+rVV10 and optB88-vdW. The precursor's carbon has no sink in the model's main runs, so any that stays shuts the face, and limits the growth by assumption. A lack of deposition by the precursor alone, or a window's upper end, is therefore no sign that it's stable. In the other limit, if its carbon can also become graphite with no barrier, which may be too easy, the precursor alone first goes on depositing at 250 °C in rev-vdW-DF2. Only bare C atoms and chains become graphite, so any other fragments can jam the face, and delay that by over 100 K."}, {"member": "Ru(Me-amd)2(CO)2", "note": "Perhaps lower in rev-vdW-DF2, r²SCAN+rVV10, optB88-vdW and RPBE. As the precursor lands, a ligand already lets go of much of its hold on the metal, so its binding includes that, and its first barriers aren't those of the whole molecule. Whether a search finds such a form is partly chance, and can make similar precursors' binding differ by over 2 eV. The precursor's carbon has no sink in the model's main runs, so any that stays shuts the face, and limits the growth by assumption. A lack of deposition by the precursor alone, or a window's upper end, is therefore no sign that it's stable. Only bare C atoms and chains become graphite, so any other fragments can jam the face, and delay that by over 100 K."}, {"member": "Ru(MeCp)2", "note": "None up to 923 K in RPBE. Perhaps lower in rev-vdW-DF2, r²SCAN+rVV10 and optB88-vdW. The precursor's carbon has no sink in the model's main runs, so any that stays shuts the face, and limits the growth by assumption. A lack of deposition by the precursor alone, or a window's upper end, is therefore no sign that it's stable. In the other limit, if its carbon can also become graphite with no barrier, which may be too easy, the precursor alone first goes on depositing at 375 °C in rev-vdW-DF2. Only bare C atoms and chains become graphite, so any other fragments can jam the face, and delay that by over 100 K."}, {"member": "Ru(PhEt)(chd)", "note": "None up to 923 K in RPBE. Perhaps lower in rev-vdW-DF2, r²SCAN+rVV10 and optB88-vdW. The precursor's carbon has no sink in the model's main runs, so any that stays shuts the face, and limits the growth by assumption. A lack of deposition by the precursor alone, or a window's upper end, is therefore no sign that it's stable. In the other limit, if its carbon can also become graphite with no barrier, which may be too easy, the precursor alone first goes on depositing at 225 °C in rev-vdW-DF2. Only bare C atoms and chains become graphite, so any other fragments can jam the face, and delay that by over 100 K."}, {"member": "Ru(acac)2(CO)2", "note": "None up to 923 K in RPBE. Perhaps lower in rev-vdW-DF2, r²SCAN+rVV10 and optB88-vdW. The precursor's carbon has no sink in the model's main runs, so any that stays shuts the face, and limits the growth by assumption. A lack of deposition by the precursor alone, or a window's upper end, is therefore no sign that it's stable. Only bare C atoms and chains become graphite, so any other fragments can jam the face, and delay that by over 100 K."}, {"member": "Ru(acac)3", "note": "None up to 923 K in RPBE. Perhaps lower in rev-vdW-DF2, r²SCAN+rVV10 and optB88-vdW. The precursor's carbon has no sink in the model's main runs, so any that stays shuts the face, and limits the growth by assumption. A lack of deposition by the precursor alone, or a window's upper end, is therefore no sign that it's stable. Only bare C atoms and chains become graphite, so any other fragments can jam the face, and delay that by over 100 K."}, {"member": "Ru(chd)(CO)3", "note": "With shared crowding, 623 K. The precursor's carbon has no sink in the model's main runs, so any that stays shuts the face, and limits the growth by assumption. A lack of deposition by the precursor alone, or a window's upper end, is therefore no sign that it's stable. In the other limit, if its carbon can also become graphite with no barrier, which may be too easy, the precursor alone first goes on depositing at 100 °C in rev-vdW-DF2. Only bare C atoms and chains become graphite, so any other fragments can jam the face, and delay that by over 100 K.", "rev-vdW-DF2": 598.0, "r²SCAN+rVV10": 623.0, "optB88-vdW": 573.0}, {"member": "Ru(cod)(CO)3", "note": "Perhaps lower in rev-vdW-DF2, r²SCAN+rVV10, optB88-vdW and RPBE. The precursor's carbon has no sink in the model's main runs, so any that stays shuts the face, and limits the growth by assumption. A lack of deposition by the precursor alone, or a window's upper end, is therefore no sign that it's stable. In the other limit, if its carbon can also become graphite with no barrier, which may be too easy, the precursor alone first goes on depositing at 325 °C in rev-vdW-DF2. Only bare C atoms and chains become graphite, so any other fragments can jam the face, and delay that by over 100 K."}, {"member": "Ru(cymene)(chd)", "note": "None up to 923 K in RPBE. Perhaps lower in rev-vdW-DF2, r²SCAN+rVV10 and optB88-vdW. The precursor's carbon has no sink in the model's main runs, so any that stays shuts the face, and limits the growth by assumption. A lack of deposition by the precursor alone, or a window's upper end, is therefore no sign that it's stable. In the other limit, if its carbon can also become graphite with no barrier, which may be too easy, the precursor alone first goes on depositing at 250 °C in rev-vdW-DF2. Only bare C atoms and chains become graphite, so any other fragments can jam the face, and delay that by over 100 K."}, {"member": "Ru(cymene)(tmm)", "note": "None up to 923 K in RPBE. Perhaps lower in rev-vdW-DF2, r²SCAN+rVV10 and optB88-vdW. The precursor's carbon has no sink in the model's main runs, so any that stays shuts the face, and limits the growth by assumption. A lack of deposition by the precursor alone, or a window's upper end, is therefore no sign that it's stable. In the other limit, if its carbon can also become graphite with no barrier, which may be too easy, the precursor alone first goes on depositing at 250 °C in rev-vdW-DF2. Only bare C atoms and chains become graphite, so any other fragments can jam the face, and delay that by over 100 K."}, {"member": "Ru(dmbd)(CO)3", "note": "Perhaps lower in rev-vdW-DF2, r²SCAN+rVV10, optB88-vdW and RPBE. The precursor's carbon has no sink in the model's main runs, so any that stays shuts the face, and limits the growth by assumption. A lack of deposition by the precursor alone, or a window's upper end, is therefore no sign that it's stable. In the other limit, if its carbon can also become graphite with no barrier, which may be too easy, the precursor alone first goes on depositing at 275 °C in rev-vdW-DF2. Only bare C atoms and chains become graphite, so any other fragments can jam the face, and delay that by over 100 K."}, {"member": "Ru(dmpd)2", "note": "None up to 923 K in RPBE. Perhaps lower in rev-vdW-DF2, r²SCAN+rVV10 and optB88-vdW. The precursor's carbon has no sink in the model's main runs, so any that stays shuts the face, and limits the growth by assumption. A lack of deposition by the precursor alone, or a window's upper end, is therefore no sign that it's stable. Only bare C atoms and chains become graphite, so any other fragments can jam the face, and delay that by over 100 K."}, {"member": "Ru(hfac)2(CO)2", "note": "None up to 923 K in RPBE. Perhaps lower in optB88-vdW. The precursor's carbon has no sink in the model's main runs, so any that stays shuts the face, and limits the growth by assumption. A lack of deposition by the precursor alone, or a window's upper end, is therefore no sign that it's stable. In the other limit, if its carbon can also become graphite with no barrier, which may be too easy, the precursor alone still stops up to 650 °C in rev-vdW-DF2. Other residues, or fragments that don't reach bare C, can still shut the face, so that is no sign of stability either.", "rev-vdW-DF2": 348.0}, {"member": "Ru(tmm)(CO)3", "note": "Perhaps lower in rev-vdW-DF2, r²SCAN+rVV10, optB88-vdW and RPBE. The precursor's carbon has no sink in the model's main runs, so any that stays shuts the face, and limits the growth by assumption. A lack of deposition by the precursor alone, or a window's upper end, is therefore no sign that it's stable. In the other limit, if its carbon can also become graphite with no barrier, which may be too easy, the precursor alone first goes on depositing at 300 °C in rev-vdW-DF2. Only bare C atoms and chains become graphite, so any other fragments can jam the face, and delay that by over 100 K."}, {"member": "Ru3(CO)12", "note": "None up to 923 K in RPBE. The precursor's carbon has no sink in the model's main runs, so any that stays shuts the face, and limits the growth by assumption. A lack of deposition by the precursor alone, or a window's upper end, is therefore no sign that it's stable. In the other limit, if its carbon can also become graphite with no barrier, which may be too easy, the precursor alone first goes on depositing at 100 °C in rev-vdW-DF2. Only bare C atoms and chains become graphite, so any other fragments can jam the face, and delay that by over 100 K.", "rev-vdW-DF2": 848.0, "r²SCAN+rVV10": 898.0, "optB88-vdW": 848.0}, {"member": "RuCp2", "note": "None up to 923 K in RPBE. Perhaps lower in rev-vdW-DF2, r²SCAN+rVV10 and optB88-vdW. The precursor's carbon has no sink in the model's main runs, so any that stays shuts the face, and limits the growth by assumption. A lack of deposition by the precursor alone, or a window's upper end, is therefore no sign that it's stable. In the other limit, if its carbon can also become graphite with no barrier, which may be too easy, the precursor alone first goes on depositing at 375 °C in rev-vdW-DF2. Only bare C atoms and chains become graphite, so any other fragments can jam the face, and delay that by over 100 K."}, {"member": "[RuCl2(CO)3]2", "note": "None up to 923 K in rev-vdW-DF2, r²SCAN+rVV10, optB88-vdW and RPBE. The precursor's carbon has no sink in the model's main runs, so any that stays shuts the face, and limits the growth by assumption. A lack of deposition by the precursor alone, or a window's upper end, is therefore no sign that it's stable. In the other limit, if its carbon can also become graphite with no barrier, which may be too easy, the precursor alone first goes on depositing at 300 °C in rev-vdW-DF2. Only bare C atoms and chains become graphite, so any other fragments can jam the face, and delay that by over 100 K. RuCl3 (which is assumed to be as volatile as RuI3) leaves as fast as its vapour pressure in the model allows at 425 to 475 °C in rev-vdW-DF2; 375 to 550 °C in r²SCAN+rVV10; 425 to 525 °C in optB88-vdW. That rate is an upper bound, and the pressure can be several powers of ten off, so any etching, onset or end of growth there is unsure."}]}, {"quantity": "the lowest temperature at which the precursor by itself goes on depositing if its carbon can also become graphite with no barrier, in K", "methods_and_checks": ["Our own mean-field simulations of thermal ALD on one face of the film, every 25 °C from 50 to 650 °C, with rate constants from plane-wave DFT: rev-vdW-DF2's structures and vibrations, and each functional's single points. Doses are 10 Pa of the precursor for 2 s and 100 Pa of each co-reactant for 10 s. optB88-vdW is close kin to rev-vdW-DF2, and RPBE has no dispersion, which can give a molecule a false barrier to landing. The model has only the film's own surface and buries free carbon only where a quantity says so, so it can miss the decomposition that ends a real window. It assumes that by-products never return, so that an uphill cycle can run, that a dose of Si or B limits itself, and that just one layer of a compound film can react in a cycle, and mixes freely. It also assumes that H and a co-reactant's own species don't crowd the precursor's, though in DFT's layers they do. Many windows rest on that, so a note gives rev-vdW-DF2's value with shared crowding where it differs. Each cycle has its own list of steps, whose choice can change a carbon-bearing precursor's growth hundreds of times, and decide whether there is any. A full layer can jam, since a step's products need their whole size in it, which can give a false lack of growth. Growth counts as the film's where it's near its composition, the precursor doesn't go on depositing with its residues, and no one foreign solid stays favoured, with over one atom a nm² of its foreign elements on the face, through all the doses (in unlimited growth, the precursor's) of the last cycle, or of most of the last ones where they swing. One usually is after some dose, so a real film may be impure. Growth doesn't count as self-limited where a longer dose of the precursor, or of a co-reactant with Al or Zn, was found to raise the deposit steeply, to several layers. All four functionals put every checked deposition from a halide, a carbonyl or RuO4 too far uphill, by about half of its enthalpy's mean size, so a lack of growth, or etching, may be false even where they agree. This model missed our pass mark against published processes (70% of each outcome right, and temperatures within 50 K, better than guessing their median and 75% in order). So did an earlier version, whose cases guided its changes. It ran at its own doses, on flat faces, and is fitted to no case, but wasn't built blind to any. Growth counted, self-limited or not, at any temperature that the paper tried, unless one foreign solid stayed favoured. The figures are rev-vdW-DF2's. Its new cases are too few for a pass. Of 6 processes that grew the metal, it grew it in 3, but all of those are just old cases with one more dose. In 6 that grew an oxide or a nitride, it grew no metal, but nothing else either. For 7 precursors, its temperatures of decomposition were a mean 219 K from the published ones (42% of the absolute temperature; +162 K with its sign), or 120 K (23%; +40 K) if their carbon can become graphite, against 85 K for guessing their median. Many of the published ones are only upper bounds, and one is disputed. On the old cases, which are no test of the changes, it grew the metal in 19 of the 24 that did (RPBE in 4, and rev-vdW-DF2 in 2 if every adsorbate crowds every other), and wrongly in 3 of the 11 that didn't. It was off by 78 K (16%; +58 K) in 18 lowest reported temperatures of growth, against 47 K for guessing, and by 267 K (50%; +255 K) in 8 of decomposition, or 126 K (24%; +37 K) with graphite, against 86 K. Temperatures outside 50 to 650 °C count as those ends, and without graphite 9 of the 15 precursors didn't decompose below 650 °C. Most of the processes that grew the metal burn the ligands of Ru, Rh or Ir, and none confirms the model's growth from a chloride, or of a silicide or an aluminide. The model also missed our pass mark on published processes for Co, Cu, Ni, Pt, W and four nitrides, with no silicide or aluminide among them. They were listed beforehand, but the model was then changed after runs on closely related cycles, and a few weren't calculated. In rev-vdW-DF2 it grew the metal in 13 of 15 that did (7 if every adsorbate crowds every other, and 4 in RPBE), though two of those were only a Cu precursor's own decomposition. The count stayed at 13 until more of nitrogen's steps were added, which made it 14, but that came after these results had been seen, so the gain is no test. It grew the metal in just 2 of 12 more that had been set aside as poorer tests. It grew a conducting nitride in 2 of 10 that did, and only from 450 °C. Of 28 that gave an oxide, another nitride or nothing, it wrongly grew the conductor in 11 (4 with that crowding), and nothing in 14. With O₂ or O₃ as the only co-reactant, all 12 processes of Co, Cu, Ni and W really gave oxides, but it gave the metal in 7. It was off by a mean 122 K (23% of the absolute temperature; +89 K with its sign) in 11 lowest reported temperatures of growth, most of all on the nitrides, against 79 K for guessing their median. In 11 temperatures of decomposition, many only bounds and none on Cu or Ni, it was off by 264 K (51%; +264 K), or 135 K (26%; +84 K) with graphite, against 66 K. Those figures count as 650 °C the 2 that didn't grow below that, and the 7 that didn't decompose (1 with graphite)."], "members": [{"member": "Ru(C2H5)Cp(CO)2", "note": "With shared crowding, 623 K. The precursor's carbon has no sink in the model's main runs, so any that stays shuts the face, and limits the growth by assumption. A lack of deposition by the precursor alone, or a window's upper end, is therefore no sign that it's stable. In the other limit, if its carbon can also become graphite with no barrier, which may be too easy, the precursor alone first goes on depositing at 375 °C in rev-vdW-DF2. Only bare C atoms and chains become graphite, so any other fragments can jam the face, and delay that by over 100 K.", "rev-vdW-DF2": 648.0, "r²SCAN+rVV10": 673.0, "optB88-vdW": 623.0, "RPBE": 573.0}, {"member": "Ru(C6H6)(chd)", "note": "No temperature can be given in RPBE. Perhaps lower in rev-vdW-DF2, r²SCAN+rVV10 and optB88-vdW. Its outcome depends on steps whose tops weren't found. The precursor's carbon has no sink in the model's main runs, so any that stays shuts the face, and limits the growth by assumption. A lack of deposition by the precursor alone, or a window's upper end, is therefore no sign that it's stable. In the other limit, if its carbon can also become graphite with no barrier, which may be too easy, the precursor alone first goes on depositing at 50 °C in rev-vdW-DF2. Only bare C atoms and chains become graphite, so any other fragments can jam the face, and delay that by over 100 K."}, {"member": "Ru(C6H6)(tmm)", "note": "No temperature can be given in RPBE. The precursor's carbon has no sink in the model's main runs, so any that stays shuts the face, and limits the growth by assumption. A lack of deposition by the precursor alone, or a window's upper end, is therefore no sign that it's stable. In the other limit, if its carbon can also become graphite with no barrier, which may be too easy, the precursor alone first goes on depositing at 275 °C in rev-vdW-DF2. Only bare C atoms and chains become graphite, so any other fragments can jam the face, and delay that by over 100 K.", "rev-vdW-DF2": 548.0, "optB88-vdW": 548.0}, {"member": "Ru(CH2CHCH2)2(cod)", "note": "No temperature can be given in RPBE. The precursor's carbon has no sink in the model's main runs, so any that stays shuts the face, and limits the growth by assumption. A lack of deposition by the precursor alone, or a window's upper end, is therefore no sign that it's stable. In the other limit, if its carbon can also become graphite with no barrier, which may be too easy, the precursor alone first goes on depositing at 350 °C in rev-vdW-DF2. Only bare C atoms and chains become graphite, so any other fragments can jam the face, and delay that by over 100 K.", "rev-vdW-DF2": 623.0, "r²SCAN+rVV10": 648.0, "optB88-vdW": 598.0}, {"member": "Ru(CH2CHCHCH2)(CO)3", "note": "As the precursor lands, a ligand already lets go of much of its hold on the metal, so its binding includes that, and its first barriers aren't those of the whole molecule. Whether a search finds such a form is partly chance, and can make similar precursors' binding differ by over 2 eV. The precursor's carbon has no sink in the model's main runs, so any that stays shuts the face, and limits the growth by assumption. A lack of deposition by the precursor alone, or a window's upper end, is therefore no sign that it's stable. In the other limit, if its carbon can also become graphite with no barrier, which may be too easy, the precursor alone first goes on depositing at 250 °C in rev-vdW-DF2. Only bare C atoms and chains become graphite, so any other fragments can jam the face, and delay that by over 100 K."}, {"member": "Ru(CH2CHCHCH2)(PhEt)", "note": "As the precursor lands, a ligand already lets go of much of its hold on the metal, so its binding includes that, and its first barriers aren't those of the whole molecule. Whether a search finds such a form is partly chance, and can make similar precursors' binding differ by over 2 eV. The precursor's carbon has no sink in the model's main runs, so any that stays shuts the face, and limits the growth by assumption. A lack of deposition by the precursor alone, or a window's upper end, is therefore no sign that it's stable. Only bare C atoms and chains become graphite, so any other fragments can jam the face, and delay that by over 100 K.", "rev-vdW-DF2": 473.0, "r²SCAN+rVV10": 498.0}, {"member": "Ru(CH3)Cp(CO)2", "note": "With shared crowding, 648 K. The precursor's carbon has no sink in the model's main runs, so any that stays shuts the face, and limits the growth by assumption. A lack of deposition by the precursor alone, or a window's upper end, is therefore no sign that it's stable. In the other limit, if its carbon can also become graphite with no barrier, which may be too easy, the precursor alone first goes on depositing at 400 °C in rev-vdW-DF2. Only bare C atoms and chains become graphite, so any other fragments can jam the face, and delay that by over 100 K.", "rev-vdW-DF2": 673.0, "r²SCAN+rVV10": 723.0, "optB88-vdW": 673.0, "RPBE": 573.0}, {"member": "Ru(CO)5", "note": "Perhaps lower in optB88-vdW and RPBE. The precursor's carbon has no sink in the model's main runs, so any that stays shuts the face, and limits the growth by assumption. A lack of deposition by the precursor alone, or a window's upper end, is therefore no sign that it's stable. In the other limit, if its carbon can also become graphite with no barrier, which may be too easy, the precursor alone first goes on depositing at 75 °C in rev-vdW-DF2. Only bare C atoms and chains become graphite, so any other fragments can jam the face, and delay that by over 100 K.", "rev-vdW-DF2": 348.0, "r²SCAN+rVV10": 398.0}, {"member": "Ru(EtCp)(dmpd)", "note": "No temperature can be given in RPBE. The precursor's carbon has no sink in the model's main runs, so any that stays shuts the face, and limits the growth by assumption. A lack of deposition by the precursor alone, or a window's upper end, is therefore no sign that it's stable. In the other limit, if its carbon can also become graphite with no barrier, which may be too easy, the precursor alone first goes on depositing at 250 °C in rev-vdW-DF2. Only bare C atoms and chains become graphite, so any other fragments can jam the face, and delay that by over 100 K.", "r²SCAN+rVV10": 548.0}, {"member": "Ru(EtCp)2", "note": "No temperature can be given in RPBE. With shared crowding, 548 K. The precursor's carbon has no sink in the model's main runs, so any that stays shuts the face, and limits the growth by assumption. A lack of deposition by the precursor alone, or a window's upper end, is therefore no sign that it's stable. In the other limit, if its carbon can also become graphite with no barrier, which may be too easy, the precursor alone first goes on depositing at 250 °C in rev-vdW-DF2. Only bare C atoms and chains become graphite, so any other fragments can jam the face, and delay that by over 100 K."}, {"member": "Ru(Me-amd)2(CO)2", "note": "No temperature can be given in RPBE. As the precursor lands, a ligand already lets go of much of its hold on the metal, so its binding includes that, and its first barriers aren't those of the whole molecule. Whether a search finds such a form is partly chance, and can make similar precursors' binding differ by over 2 eV. The precursor's carbon has no sink in the model's main runs, so any that stays shuts the face, and limits the growth by assumption. A lack of deposition by the precursor alone, or a window's upper end, is therefore no sign that it's stable. Only bare C atoms and chains become graphite, so any other fragments can jam the face, and delay that by over 100 K.", "r²SCAN+rVV10": 473.0}, {"member": "Ru(MeCp)2", "note": "No temperature can be given in RPBE. The precursor's carbon has no sink in the model's main runs, so any that stays shuts the face, and limits the growth by assumption. A lack of deposition by the precursor alone, or a window's upper end, is therefore no sign that it's stable. In the other limit, if its carbon can also become graphite with no barrier, which may be too easy, the precursor alone first goes on depositing at 375 °C in rev-vdW-DF2. Only bare C atoms and chains become graphite, so any other fragments can jam the face, and delay that by over 100 K.", "rev-vdW-DF2": 648.0, "r²SCAN+rVV10": 698.0, "optB88-vdW": 648.0}, {"member": "Ru(PhEt)(chd)", "note": "No temperature can be given in RPBE. The precursor's carbon has no sink in the model's main runs, so any that stays shuts the face, and limits the growth by assumption. A lack of deposition by the precursor alone, or a window's upper end, is therefore no sign that it's stable. In the other limit, if its carbon can also become graphite with no barrier, which may be too easy, the precursor alone first goes on depositing at 225 °C in rev-vdW-DF2. Only bare C atoms and chains become graphite, so any other fragments can jam the face, and delay that by over 100 K.", "rev-vdW-DF2": 498.0, "r²SCAN+rVV10": 548.0, "optB88-vdW": 498.0}, {"member": "Ru(acac)2(CO)2", "note": "No temperature can be given in RPBE. The precursor's carbon has no sink in the model's main runs, so any that stays shuts the face, and limits the growth by assumption. A lack of deposition by the precursor alone, or a window's upper end, is therefore no sign that it's stable. Only bare C atoms and chains become graphite, so any other fragments can jam the face, and delay that by over 100 K.", "r²SCAN+rVV10": 473.0, "optB88-vdW": 423.0}, {"member": "Ru(acac)3", "note": "No temperature can be given in RPBE. The precursor's carbon has no sink in the model's main runs, so any that stays shuts the face, and limits the growth by assumption. A lack of deposition by the precursor alone, or a window's upper end, is therefore no sign that it's stable. Only bare C atoms and chains become graphite, so any other fragments can jam the face, and delay that by over 100 K.", "r²SCAN+rVV10": 498.0}, {"member": "Ru(chd)(CO)3", "note": "The precursor's carbon has no sink in the model's main runs, so any that stays shuts the face, and limits the growth by assumption. A lack of deposition by the precursor alone, or a window's upper end, is therefore no sign that it's stable. In the other limit, if its carbon can also become graphite with no barrier, which may be too easy, the precursor alone first goes on depositing at 100 °C in rev-vdW-DF2. Only bare C atoms and chains become graphite, so any other fragments can jam the face, and delay that by over 100 K.", "optB88-vdW": 348.0}, {"member": "Ru(cod)(CO)3", "note": "The precursor's carbon has no sink in the model's main runs, so any that stays shuts the face, and limits the growth by assumption. A lack of deposition by the precursor alone, or a window's upper end, is therefore no sign that it's stable. In the other limit, if its carbon can also become graphite with no barrier, which may be too easy, the precursor alone first goes on depositing at 325 °C in rev-vdW-DF2. Only bare C atoms and chains become graphite, so any other fragments can jam the face, and delay that by over 100 K.", "rev-vdW-DF2": 598.0, "r²SCAN+rVV10": 623.0, "optB88-vdW": 673.0, "RPBE": 698.0}, {"member": "Ru(cymene)(chd)", "note": "No temperature can be given in RPBE. The precursor's carbon has no sink in the model's main runs, so any that stays shuts the face, and limits the growth by assumption. A lack of deposition by the precursor alone, or a window's upper end, is therefore no sign that it's stable. In the other limit, if its carbon can also become graphite with no barrier, which may be too easy, the precursor alone first goes on depositing at 250 °C in rev-vdW-DF2. Only bare C atoms and chains become graphite, so any other fragments can jam the face, and delay that by over 100 K.", "r²SCAN+rVV10": 573.0, "optB88-vdW": 498.0}, {"member": "Ru(cymene)(tmm)", "note": "No temperature can be given in RPBE. The precursor's carbon has no sink in the model's main runs, so any that stays shuts the face, and limits the growth by assumption. A lack of deposition by the precursor alone, or a window's upper end, is therefore no sign that it's stable. In the other limit, if its carbon can also become graphite with no barrier, which may be too easy, the precursor alone first goes on depositing at 250 °C in rev-vdW-DF2. Only bare C atoms and chains become graphite, so any other fragments can jam the face, and delay that by over 100 K.", "r²SCAN+rVV10": 573.0}, {"member": "Ru(dmbd)(CO)3", "note": "With shared crowding, 573 K. The precursor's carbon has no sink in the model's main runs, so any that stays shuts the face, and limits the growth by assumption. A lack of deposition by the precursor alone, or a window's upper end, is therefore no sign that it's stable. In the other limit, if its carbon can also become graphite with no barrier, which may be too easy, the precursor alone first goes on depositing at 275 °C in rev-vdW-DF2. Only bare C atoms and chains become graphite, so any other fragments can jam the face, and delay that by over 100 K.", "rev-vdW-DF2": 548.0, "r²SCAN+rVV10": 548.0, "optB88-vdW": 548.0, "RPBE": 473.0}, {"member": "Ru(dmpd)2", "note": "No temperature can be given in RPBE. The precursor's carbon has no sink in the model's main runs, so any that stays shuts the face, and limits the growth by assumption. A lack of deposition by the precursor alone, or a window's upper end, is therefore no sign that it's stable. Only bare C atoms and chains become graphite, so any other fragments can jam the face, and delay that by over 100 K.", "rev-vdW-DF2": 473.0, "r²SCAN+rVV10": 498.0, "optB88-vdW": 473.0}, {"member": "Ru(hfac)2(CO)2", "note": "No temperature can be given in rev-vdW-DF2, r²SCAN+rVV10, optB88-vdW and RPBE. The precursor's carbon has no sink in the model's main runs, so any that stays shuts the face, and limits the growth by assumption. A lack of deposition by the precursor alone, or a window's upper end, is therefore no sign that it's stable. In the other limit, if its carbon can also become graphite with no barrier, which may be too easy, the precursor alone still stops up to 650 °C in rev-vdW-DF2. Other residues, or fragments that don't reach bare C, can still shut the face, so that is no sign of stability either."}, {"member": "Ru(tmm)(CO)3", "note": "The precursor's carbon has no sink in the model's main runs, so any that stays shuts the face, and limits the growth by assumption. A lack of deposition by the precursor alone, or a window's upper end, is therefore no sign that it's stable. In the other limit, if its carbon can also become graphite with no barrier, which may be too easy, the precursor alone first goes on depositing at 300 °C in rev-vdW-DF2. Only bare C atoms and chains become graphite, so any other fragments can jam the face, and delay that by over 100 K.", "rev-vdW-DF2": 573.0, "r²SCAN+rVV10": 598.0, "optB88-vdW": 573.0, "RPBE": 473.0}, {"member": "Ru3(CO)12", "note": "Perhaps lower in RPBE. The precursor's carbon has no sink in the model's main runs, so any that stays shuts the face, and limits the growth by assumption. A lack of deposition by the precursor alone, or a window's upper end, is therefore no sign that it's stable. In the other limit, if its carbon can also become graphite with no barrier, which may be too easy, the precursor alone first goes on depositing at 100 °C in rev-vdW-DF2. Only bare C atoms and chains become graphite, so any other fragments can jam the face, and delay that by over 100 K.", "r²SCAN+rVV10": 398.0, "optB88-vdW": 348.0}, {"member": "RuCp2", "note": "No temperature can be given in RPBE. With shared crowding, 623 K. The precursor's carbon has no sink in the model's main runs, so any that stays shuts the face, and limits the growth by assumption. A lack of deposition by the precursor alone, or a window's upper end, is therefore no sign that it's stable. In the other limit, if its carbon can also become graphite with no barrier, which may be too easy, the precursor alone first goes on depositing at 375 °C in rev-vdW-DF2. Only bare C atoms and chains become graphite, so any other fragments can jam the face, and delay that by over 100 K.", "rev-vdW-DF2": 648.0, "r²SCAN+rVV10": 673.0, "optB88-vdW": 623.0}, {"member": "[RuCl2(CO)3]2", "note": "The precursor's carbon has no sink in the model's main runs, so any that stays shuts the face, and limits the growth by assumption. A lack of deposition by the precursor alone, or a window's upper end, is therefore no sign that it's stable. In the other limit, if its carbon can also become graphite with no barrier, which may be too easy, the precursor alone first goes on depositing at 300 °C in rev-vdW-DF2. Only bare C atoms and chains become graphite, so any other fragments can jam the face, and delay that by over 100 K. RuCl3 (which is assumed to be as volatile as RuI3) leaves as fast as its vapour pressure in the model allows at 425 to 475 °C in rev-vdW-DF2; 375 to 550 °C in r²SCAN+rVV10; 425 to 525 °C in optB88-vdW. That rate is an upper bound, and the pressure can be several powers of ten off, so any etching, onset or end of growth there is unsure.", "rev-vdW-DF2": 573.0, "r²SCAN+rVV10": 623.0, "optB88-vdW": 598.0, "RPBE": 623.0}]}, {"quantity": "the width of the film's window of self-limited growth up to 400 °C, in K (25 for each temperature in it)", "methods_and_checks": ["Our own mean-field simulations of thermal ALD on one face of the film, every 25 °C from 50 to 650 °C, with rate constants from plane-wave DFT: rev-vdW-DF2's structures and vibrations, and each functional's single points. Doses are 10 Pa of the precursor for 2 s and 100 Pa of each co-reactant for 10 s. optB88-vdW is close kin to rev-vdW-DF2, and RPBE has no dispersion, which can give a molecule a false barrier to landing. The model has only the film's own surface and buries free carbon only where a quantity says so, so it can miss the decomposition that ends a real window. It assumes that by-products never return, so that an uphill cycle can run, that a dose of Si or B limits itself, and that just one layer of a compound film can react in a cycle, and mixes freely. It also assumes that H and a co-reactant's own species don't crowd the precursor's, though in DFT's layers they do. Many windows rest on that, so a note gives rev-vdW-DF2's value with shared crowding where it differs. Each cycle has its own list of steps, whose choice can change a carbon-bearing precursor's growth hundreds of times, and decide whether there is any. A full layer can jam, since a step's products need their whole size in it, which can give a false lack of growth. Growth counts as the film's where it's near its composition, the precursor doesn't go on depositing with its residues, and no one foreign solid stays favoured, with over one atom a nm² of its foreign elements on the face, through all the doses (in unlimited growth, the precursor's) of the last cycle, or of most of the last ones where they swing. One usually is after some dose, so a real film may be impure. Growth doesn't count as self-limited where a longer dose of the precursor, or of a co-reactant with Al or Zn, was found to raise the deposit steeply, to several layers. All four functionals put every checked deposition from a halide, a carbonyl or RuO4 too far uphill, by about half of its enthalpy's mean size, so a lack of growth, or etching, may be false even where they agree. This model missed our pass mark against published processes (70% of each outcome right, and temperatures within 50 K, better than guessing their median and 75% in order). So did an earlier version, whose cases guided its changes. It ran at its own doses, on flat faces, and is fitted to no case, but wasn't built blind to any. Growth counted, self-limited or not, at any temperature that the paper tried, unless one foreign solid stayed favoured. The figures are rev-vdW-DF2's. Its new cases are too few for a pass. Of 6 processes that grew the metal, it grew it in 3, but all of those are just old cases with one more dose. In 6 that grew an oxide or a nitride, it grew no metal, but nothing else either. For 7 precursors, its temperatures of decomposition were a mean 219 K from the published ones (42% of the absolute temperature; +162 K with its sign), or 120 K (23%; +40 K) if their carbon can become graphite, against 85 K for guessing their median. Many of the published ones are only upper bounds, and one is disputed. On the old cases, which are no test of the changes, it grew the metal in 19 of the 24 that did (RPBE in 4, and rev-vdW-DF2 in 2 if every adsorbate crowds every other), and wrongly in 3 of the 11 that didn't. It was off by 78 K (16%; +58 K) in 18 lowest reported temperatures of growth, against 47 K for guessing, and by 267 K (50%; +255 K) in 8 of decomposition, or 126 K (24%; +37 K) with graphite, against 86 K. Temperatures outside 50 to 650 °C count as those ends, and without graphite 9 of the 15 precursors didn't decompose below 650 °C. Most of the processes that grew the metal burn the ligands of Ru, Rh or Ir, and none confirms the model's growth from a chloride, or of a silicide or an aluminide. The model also missed our pass mark on published processes for Co, Cu, Ni, Pt, W and four nitrides, with no silicide or aluminide among them. They were listed beforehand, but the model was then changed after runs on closely related cycles, and a few weren't calculated. In rev-vdW-DF2 it grew the metal in 13 of 15 that did (7 if every adsorbate crowds every other, and 4 in RPBE), though two of those were only a Cu precursor's own decomposition. The count stayed at 13 until more of nitrogen's steps were added, which made it 14, but that came after these results had been seen, so the gain is no test. It grew the metal in just 2 of 12 more that had been set aside as poorer tests. It grew a conducting nitride in 2 of 10 that did, and only from 450 °C. Of 28 that gave an oxide, another nitride or nothing, it wrongly grew the conductor in 11 (4 with that crowding), and nothing in 14. With O₂ or O₃ as the only co-reactant, all 12 processes of Co, Cu, Ni and W really gave oxides, but it gave the metal in 7. It was off by a mean 122 K (23% of the absolute temperature; +89 K with its sign) in 11 lowest reported temperatures of growth, most of all on the nitrides, against 79 K for guessing their median. In 11 temperatures of decomposition, many only bounds and none on Cu or Ni, it was off by 264 K (51%; +264 K), or 135 K (26%; +84 K) with graphite, against 66 K. Those figures count as 650 °C the 2 that didn't grow below that, and the 7 that didn't decompose (1 with graphite)."], "members": [{"member": "Ru(C2H5)Cp(CO)2", "note": "With shared crowding, 0 K. The precursor's own deposition leaves 150 K of rev-vdW-DF2's window if its carbon can also become graphite with no barrier. At 325 °C rev-vdW-DF2 favours solid C after Ru(C2H5)Cp(CO)2, by 0.85 eV an atom; and RuO2 after O2, by 0.66 eV an atom; and C after CH3OH, by 0.33 eV an atom. The model keeps such atoms on top, for another dose to remove, so a real film may be less pure, or that solid. The precursor's carbon has no sink in the model's main runs, so any that stays shuts the face, and limits the growth by assumption. A lack of deposition by the precursor alone, or a window's upper end, is therefore no sign that it's stable. In the other limit, if its carbon can also become graphite with no barrier, which may be too easy, the precursor alone first goes on depositing at 375 °C in rev-vdW-DF2. Only bare C atoms and chains become graphite, so any other fragments can jam the face, and delay that by over 100 K. RuO2 leaves as fast as its vapour pressure in the model allows at 500 °C in RPBE. That rate is an upper bound, and the pressure can be several powers of ten off, so any etching, onset or end of growth there is unsure. At 225 °C in optB88-vdW the cycles don't settle, but swing, and their mean is given. Such swings need the model's uniform layer, and may not be real. Up to 400 °C the film is etched as RuO4 in only some functionals (350 to 400 °C in RPBE), so that may be their error."}, {"member": "Ru(C6H6)(chd)", "note": "With shared crowding, 0 K. The precursor's own deposition leaves 100 K of rev-vdW-DF2's window if its carbon can also become graphite with no barrier. At 275 °C rev-vdW-DF2 favours solid C after Ru(C6H6)(chd), by 0.55 eV an atom; and RuO2 after O2, by 0.70 eV an atom; and C after CH3OH, by 0.31 eV an atom. The model keeps such atoms on top, for another dose to remove, so a real film may be less pure, or that solid. Its outcome depends on steps whose tops weren't found. The precursor's carbon has no sink in the model's main runs, so any that stays shuts the face, and limits the growth by assumption. A lack of deposition by the precursor alone, or a window's upper end, is therefore no sign that it's stable. In the other limit, if its carbon can also become graphite with no barrier, which may be too easy, the precursor alone first goes on depositing at 50 °C in rev-vdW-DF2. Only bare C atoms and chains become graphite, so any other fragments can jam the face, and delay that by over 100 K. RuO2 leaves as fast as its vapour pressure in the model allows at 500 °C in RPBE. That rate is an upper bound, and the pressure can be several powers of ten off, so any etching, onset or end of growth there is unsure. Growth counts as self-limited at 300 to 650 °C in r²SCAN+rVV10, though it's unlimited at a lower temperature. Only thresholds tell the two apart, so it may still rise in step with the dose. Up to 400 °C the film is etched as RuO4 in only some functionals (325 to 400 °C in RPBE), so that may be their error.", "rev-vdW-DF2": 275.0, "optB88-vdW": 250.0, "RPBE": 0.0}, {"member": "Ru(C6H6)(tmm)", "note": "With shared crowding, 0 K. The precursor's own deposition leaves 150 K of rev-vdW-DF2's window if its carbon can also become graphite with no barrier. At 275 °C rev-vdW-DF2 favours solid C after Ru(C6H6)(tmm), by 0.62 eV an atom; and RuO2 after O2, by 0.70 eV an atom; and C after CH3OH, by 0.34 eV an atom. The model keeps such atoms on top, for another dose to remove, so a real film may be less pure, or that solid. The precursor's carbon has no sink in the model's main runs, so any that stays shuts the face, and limits the growth by assumption. A lack of deposition by the precursor alone, or a window's upper end, is therefore no sign that it's stable. In the other limit, if its carbon can also become graphite with no barrier, which may be too easy, the precursor alone first goes on depositing at 275 °C in rev-vdW-DF2. Only bare C atoms and chains become graphite, so any other fragments can jam the face, and delay that by over 100 K. RuO2 leaves as fast as its vapour pressure in the model allows at 500 °C in RPBE. That rate is an upper bound, and the pressure can be several powers of ten off, so any etching, onset or end of growth there is unsure. Up to 400 °C the film is etched as RuO4 in only some functionals (325 to 400 °C in RPBE), so that may be their error.", "rev-vdW-DF2": 300.0, "r²SCAN+rVV10": 250.0, "optB88-vdW": 325.0, "RPBE": 0.0}, {"member": "Ru(CH2CHCH2)2(cod)", "note": "With shared crowding, 0 K. The precursor's own deposition leaves 150 K of rev-vdW-DF2's window if its carbon can also become graphite with no barrier. At 300 °C rev-vdW-DF2 favours solid C after Ru(CH2CHCH2)2(cod), by 0.77 eV an atom; and RuO2 after O2, by 0.68 eV an atom; and C after CH3OH, by 0.32 eV an atom. The model keeps such atoms on top, for another dose to remove, so a real film may be less pure, or that solid. The precursor's carbon has no sink in the model's main runs, so any that stays shuts the face, and limits the growth by assumption. A lack of deposition by the precursor alone, or a window's upper end, is therefore no sign that it's stable. In the other limit, if its carbon can also become graphite with no barrier, which may be too easy, the precursor alone first goes on depositing at 350 °C in rev-vdW-DF2. Only bare C atoms and chains become graphite, so any other fragments can jam the face, and delay that by over 100 K. RuO2 leaves as fast as its vapour pressure in the model allows at 500 °C in RPBE. That rate is an upper bound, and the pressure can be several powers of ten off, so any etching, onset or end of growth there is unsure. At 300 °C in optB88-vdW the cycles don't settle, but swing, and their mean is given. Such swings need the model's uniform layer, and may not be real. Up to 400 °C the film is etched as RuO4 in only some functionals (325 to 400 °C in RPBE), so that may be their error.", "rev-vdW-DF2": 225.0, "RPBE": 0.0}, {"member": "Ru(CH2CHCHCH2)(CO)3", "note": "With shared crowding, 0 K. The precursor's own deposition leaves 150 K of rev-vdW-DF2's window if its carbon can also become graphite with no barrier. At 250 °C rev-vdW-DF2 favours solid C after Ru(CH2CHCHCH2)(CO)3, by 0.99 eV an atom; and RuO2 after O2, by 0.72 eV an atom; and C after CH3OH, by 0.32 eV an atom. The model keeps such atoms on top, for another dose to remove, so a real film may be less pure, or that solid. As the precursor lands, a ligand already lets go of much of its hold on the metal, so its binding includes that, and its first barriers aren't those of the whole molecule. Whether a search finds such a form is partly chance, and can make similar precursors' binding differ by over 2 eV. The precursor's carbon has no sink in the model's main runs, so any that stays shuts the face, and limits the growth by assumption. A lack of deposition by the precursor alone, or a window's upper end, is therefore no sign that it's stable. In the other limit, if its carbon can also become graphite with no barrier, which may be too easy, the precursor alone first goes on depositing at 250 °C in rev-vdW-DF2. Only bare C atoms and chains become graphite, so any other fragments can jam the face, and delay that by over 100 K. RuO2 leaves as fast as its vapour pressure in the model allows at 500 °C in RPBE. That rate is an upper bound, and the pressure can be several powers of ten off, so any etching, onset or end of growth there is unsure.", "rev-vdW-DF2": 325.0, "r²SCAN+rVV10": 325.0, "RPBE": 225.0}, {"member": "Ru(CH2CHCHCH2)(PhEt)", "note": "With shared crowding, 0 K. The precursor's own deposition leaves 75 K of rev-vdW-DF2's window if its carbon can also become graphite with no barrier. At 275 °C rev-vdW-DF2 favours solid C after Ru(CH2CHCHCH2)(PhEt), by 1.07 eV an atom; and RuO2 after O2, by 0.70 eV an atom; and C after CH3OH, by 0.33 eV an atom. The model keeps such atoms on top, for another dose to remove, so a real film may be less pure, or that solid. As the precursor lands, a ligand already lets go of much of its hold on the metal, so its binding includes that, and its first barriers aren't those of the whole molecule. Whether a search finds such a form is partly chance, and can make similar precursors' binding differ by over 2 eV. The precursor's carbon has no sink in the model's main runs, so any that stays shuts the face, and limits the growth by assumption. A lack of deposition by the precursor alone, or a window's upper end, is therefore no sign that it's stable. Only bare C atoms and chains become graphite, so any other fragments can jam the face, and delay that by over 100 K. RuO2 leaves as fast as its vapour pressure in the model allows at 500 °C in RPBE. That rate is an upper bound, and the pressure can be several powers of ten off, so any etching, onset or end of growth there is unsure. ", "rev-vdW-DF2": 275.0, "r²SCAN+rVV10": 275.0, "optB88-vdW": 225.0}, {"member": "Ru(CH3)Cp(CO)2", "note": "With shared crowding, 0 K. At 325 °C rev-vdW-DF2 favours solid C after Ru(CH3)Cp(CO)2, by 0.87 eV an atom; and RuO2 after O2, by 0.66 eV an atom; and C after CH3OH, by 0.33 eV an atom. The model keeps such atoms on top, for another dose to remove, so a real film may be less pure, or that solid. The precursor's carbon has no sink in the model's main runs, so any that stays shuts the face, and limits the growth by assumption. A lack of deposition by the precursor alone, or a window's upper end, is therefore no sign that it's stable. In the other limit, if its carbon can also become graphite with no barrier, which may be too easy, the precursor alone first goes on depositing at 400 °C in rev-vdW-DF2. Only bare C atoms and chains become graphite, so any other fragments can jam the face, and delay that by over 100 K. RuO2 leaves as fast as its vapour pressure in the model allows at 500 °C in RPBE. That rate is an upper bound, and the pressure can be several powers of ten off, so any etching, onset or end of growth there is unsure. At 225 °C in optB88-vdW the cycles don't settle, but swing, and their mean is given. Such swings need the model's uniform layer, and may not be real. Up to 400 °C the film is etched as RuO4 in only some functionals (350 to 400 °C in RPBE), so that may be their error."}, {"member": "Ru(CO)5", "note": "With shared crowding, 0 K. At 75 °C rev-vdW-DF2 favours solid RuO2 after O2, by 0.86 eV an atom. The model keeps such atoms on top, for another dose to remove, so a real film may be less pure, or that solid. The precursor's carbon has no sink in the model's main runs, so any that stays shuts the face, and limits the growth by assumption. A lack of deposition by the precursor alone, or a window's upper end, is therefore no sign that it's stable. In the other limit, if its carbon can also become graphite with no barrier, which may be too easy, the precursor alone first goes on depositing at 75 °C in rev-vdW-DF2. Only bare C atoms and chains become graphite, so any other fragments can jam the face, and delay that by over 100 K. RuO2 leaves as fast as its vapour pressure in the model allows at 500 °C in RPBE. That rate is an upper bound, and the pressure can be several powers of ten off, so any etching, onset or end of growth there is unsure.", "RPBE": 0.0}, {"member": "Ru(EtCp)(dmpd)", "note": "With shared crowding, 0 K. The precursor's own deposition leaves 25 K of rev-vdW-DF2's window if its carbon can also become graphite with no barrier. At 325 °C rev-vdW-DF2 favours solid C after Ru(EtCp)(dmpd), by 0.80 eV an atom; and RuO2 after O2, by 0.66 eV an atom; and C after CH3OH, by 0.33 eV an atom. The model keeps such atoms on top, for another dose to remove, so a real film may be less pure, or that solid. The precursor's carbon has no sink in the model's main runs, so any that stays shuts the face, and limits the growth by assumption. A lack of deposition by the precursor alone, or a window's upper end, is therefore no sign that it's stable. In the other limit, if its carbon can also become graphite with no barrier, which may be too easy, the precursor alone first goes on depositing at 250 °C in rev-vdW-DF2. Only bare C atoms and chains become graphite, so any other fragments can jam the face, and delay that by over 100 K. RuO2 leaves as fast as its vapour pressure in the model allows at 500 °C in RPBE. That rate is an upper bound, and the pressure can be several powers of ten off, so any etching, onset or end of growth there is unsure. Up to 400 °C the film is etched as RuO4 in only some functionals (325 to 400 °C in RPBE), so that may be their error.", "RPBE": 0.0}, {"member": "Ru(EtCp)2", "note": "With shared crowding, 0 K. The precursor's own deposition leaves 50 K of rev-vdW-DF2's window if its carbon can also become graphite with no barrier. At 300 °C rev-vdW-DF2 favours solid C after Ru(EtCp)2, by 0.62 eV an atom; and RuO2 after O2, by 0.68 eV an atom; and C after CH3OH, by 0.31 eV an atom. The model keeps such atoms on top, for another dose to remove, so a real film may be less pure, or that solid. The precursor's carbon has no sink in the model's main runs, so any that stays shuts the face, and limits the growth by assumption. A lack of deposition by the precursor alone, or a window's upper end, is therefore no sign that it's stable. In the other limit, if its carbon can also become graphite with no barrier, which may be too easy, the precursor alone first goes on depositing at 250 °C in rev-vdW-DF2. Only bare C atoms and chains become graphite, so any other fragments can jam the face, and delay that by over 100 K. RuO2 leaves as fast as its vapour pressure in the model allows at 500 °C in RPBE. That rate is an upper bound, and the pressure can be several powers of ten off, so any etching, onset or end of growth there is unsure. Up to 400 °C the film is etched as RuO4 in only some functionals (325 to 400 °C in RPBE), so that may be their error.", "rev-vdW-DF2": 225.0, "optB88-vdW": 225.0, "RPBE": 0.0}, {"member": "Ru(Me-amd)2(CO)2", "note": "With shared crowding, 75 K. The precursor's own deposition leaves 0 K of rev-vdW-DF2's window if its carbon can also become graphite with no barrier. At 300 °C rev-vdW-DF2 favours solid C after Ru(Me-amd)2(CO)2, by 1.02 eV an atom; and RuO2 after O2, by 0.68 eV an atom; and C after CH3OH, by 0.35 eV an atom. The model keeps such atoms on top, for another dose to remove, so a real film may be less pure, or that solid. As the precursor lands, a ligand already lets go of much of its hold on the metal, so its binding includes that, and its first barriers aren't those of the whole molecule. Whether a search finds such a form is partly chance, and can make similar precursors' binding differ by over 2 eV. The precursor's carbon has no sink in the model's main runs, so any that stays shuts the face, and limits the growth by assumption. A lack of deposition by the precursor alone, or a window's upper end, is therefore no sign that it's stable. Only bare C atoms and chains become graphite, so any other fragments can jam the face, and delay that by over 100 K. RuO2 leaves as fast as its vapour pressure in the model allows at 500 °C in RPBE. That rate is an upper bound, and the pressure can be several powers of ten off, so any etching, onset or end of growth there is unsure. Up to 400 °C the film is etched as RuO4 in only some functionals (350 to 400 °C in RPBE), so that may be their error.", "rev-vdW-DF2": 225.0, "RPBE": 0.0}, {"member": "Ru(MeCp)2", "note": "With shared crowding, 0 K. At 300 °C rev-vdW-DF2 favours solid C after Ru(MeCp)2, by 0.68 eV an atom; and RuO2 after O2, by 0.68 eV an atom; and C after CH3OH, by 0.31 eV an atom. The model keeps such atoms on top, for another dose to remove, so a real film may be less pure, or that solid. The precursor's carbon has no sink in the model's main runs, so any that stays shuts the face, and limits the growth by assumption. A lack of deposition by the precursor alone, or a window's upper end, is therefore no sign that it's stable. In the other limit, if its carbon can also become graphite with no barrier, which may be too easy, the precursor alone first goes on depositing at 375 °C in rev-vdW-DF2. Only bare C atoms and chains become graphite, so any other fragments can jam the face, and delay that by over 100 K. RuO2 leaves as fast as its vapour pressure in the model allows at 500 °C in RPBE. That rate is an upper bound, and the pressure can be several powers of ten off, so any etching, onset or end of growth there is unsure. Up to 400 °C the film is etched as RuO4 in only some functionals (325 to 400 °C in RPBE), so that may be their error.", "rev-vdW-DF2": 225.0, "optB88-vdW": 225.0, "RPBE": 0.0}, {"member": "Ru(PF3)5", "note": "RuO2 leaves as fast as its vapour pressure in the model allows at 500 °C in RPBE. That rate is an upper bound, and the pressure can be several powers of ten off, so any etching, onset or end of growth there is unsure. Up to 400 °C the film is etched as RuO4 in only some functionals (325 to 400 °C in RPBE), so that may be their error.", "rev-vdW-DF2": 0.0, "r²SCAN+rVV10": 0.0, "optB88-vdW": 0.0, "RPBE": 0.0}, {"member": "Ru(PhEt)(chd)", "note": "With shared crowding, 0 K. The precursor's own deposition leaves 50 K of rev-vdW-DF2's window if its carbon can also become graphite with no barrier. At 300 °C rev-vdW-DF2 favours solid C after Ru(PhEt)(chd), by 0.82 eV an atom; and RuO2 after O2, by 0.68 eV an atom; and C after CH3OH, by 0.31 eV an atom. The model keeps such atoms on top, for another dose to remove, so a real film may be less pure, or that solid. The precursor's carbon has no sink in the model's main runs, so any that stays shuts the face, and limits the growth by assumption. A lack of deposition by the precursor alone, or a window's upper end, is therefore no sign that it's stable. In the other limit, if its carbon can also become graphite with no barrier, which may be too easy, the precursor alone first goes on depositing at 225 °C in rev-vdW-DF2. Only bare C atoms and chains become graphite, so any other fragments can jam the face, and delay that by over 100 K. RuO2 leaves as fast as its vapour pressure in the model allows at 500 °C in RPBE. That rate is an upper bound, and the pressure can be several powers of ten off, so any etching, onset or end of growth there is unsure. Up to 400 °C the film is etched as RuO4 in only some functionals (325 to 400 °C in RPBE), so that may be their error.", "rev-vdW-DF2": 250.0, "r²SCAN+rVV10": 250.0, "optB88-vdW": 250.0, "RPBE": 0.0}, {"member": "Ru(acac)2(CO)2", "note": "With shared crowding, 50 K. The precursor's own deposition leaves 75 K of rev-vdW-DF2's window if its carbon can also become graphite with no barrier. At 250 °C rev-vdW-DF2 favours solid C after Ru(acac)2(CO)2, by 0.87 eV an atom; and RuO2 after O2, by 0.72 eV an atom; and C after CH3OH, by 0.32 eV an atom. The model keeps such atoms on top, for another dose to remove, so a real film may be less pure, or that solid. The precursor's carbon has no sink in the model's main runs, so any that stays shuts the face, and limits the growth by assumption. A lack of deposition by the precursor alone, or a window's upper end, is therefore no sign that it's stable. Only bare C atoms and chains become graphite, so any other fragments can jam the face, and delay that by over 100 K. RuO2 leaves as fast as its vapour pressure in the model allows at 500 °C in RPBE. That rate is an upper bound, and the pressure can be several powers of ten off, so any etching, onset or end of growth there is unsure. Up to 400 °C the film is etched as RuO4 in only some functionals (325 to 400 °C in RPBE), so that may be their error.", "rev-vdW-DF2": 325.0, "r²SCAN+rVV10": 275.0, "optB88-vdW": 325.0, "RPBE": 0.0}, {"member": "Ru(acac)3", "note": "With shared crowding, 25 K. The precursor's own deposition leaves 0 K of rev-vdW-DF2's window if its carbon can also become graphite with no barrier. At 300 °C rev-vdW-DF2 favours solid C after Ru(acac)3, by 0.82 eV an atom; and RuO2 after O2, by 0.68 eV an atom; and C after CH3OH, by 0.35 eV an atom. The model keeps such atoms on top, for another dose to remove, so a real film may be less pure, or that solid. The precursor's carbon has no sink in the model's main runs, so any that stays shuts the face, and limits the growth by assumption. A lack of deposition by the precursor alone, or a window's upper end, is therefore no sign that it's stable. Only bare C atoms and chains become graphite, so any other fragments can jam the face, and delay that by over 100 K. RuO2 leaves as fast as its vapour pressure in the model allows at 500 °C in RPBE. That rate is an upper bound, and the pressure can be several powers of ten off, so any etching, onset or end of growth there is unsure. Up to 400 °C the film is etched as RuO4 in only some functionals (325 to 400 °C in RPBE), so that may be their error.", "rev-vdW-DF2": 225.0, "optB88-vdW": 275.0, "RPBE": 0.0}, {"member": "Ru(chd)(CO)3", "note": "With shared crowding, 0 K. At 75 °C rev-vdW-DF2 favours solid RuO2 after O2, by 0.86 eV an atom. The model keeps such atoms on top, for another dose to remove, so a real film may be less pure, or that solid. The precursor's carbon has no sink in the model's main runs, so any that stays shuts the face, and limits the growth by assumption. A lack of deposition by the precursor alone, or a window's upper end, is therefore no sign that it's stable. In the other limit, if its carbon can also become graphite with no barrier, which may be too easy, the precursor alone first goes on depositing at 100 °C in rev-vdW-DF2. Only bare C atoms and chains become graphite, so any other fragments can jam the face, and delay that by over 100 K. RuO2 leaves as fast as its vapour pressure in the model allows at 500 °C in RPBE. That rate is an upper bound, and the pressure can be several powers of ten off, so any etching, onset or end of growth there is unsure.", "r²SCAN+rVV10": 0.0, "RPBE": 0.0}, {"member": "Ru(cod)(CO)3", "note": "With shared crowding, 0 K. The precursor's own deposition leaves 25 K of rev-vdW-DF2's window if its carbon can also become graphite with no barrier. At 350 °C rev-vdW-DF2 favours solid C after Ru(cod)(CO)3, by 0.89 eV an atom; and RuO2 after O2, by 0.64 eV an atom; and C after CH3OH, by 0.35 eV an atom. The model keeps such atoms on top, for another dose to remove, so a real film may be less pure, or that solid. The precursor's carbon has no sink in the model's main runs, so any that stays shuts the face, and limits the growth by assumption. A lack of deposition by the precursor alone, or a window's upper end, is therefore no sign that it's stable. In the other limit, if its carbon can also become graphite with no barrier, which may be too easy, the precursor alone first goes on depositing at 325 °C in rev-vdW-DF2. Only bare C atoms and chains become graphite, so any other fragments can jam the face, and delay that by over 100 K. RuO2 leaves as fast as its vapour pressure in the model allows at 500 °C in RPBE. That rate is an upper bound, and the pressure can be several powers of ten off, so any etching, onset or end of growth there is unsure. A functional was run so long at one temperature at most, so growth may start late at others too. At 300 °C in r²SCAN+rVV10; 375 to 400 °C in RPBE the cycles don't settle, but swing, and their mean is given. Such swings need the model's uniform layer, and may not be real. Up to 400 °C the film is etched as RuO4 in only some functionals (350 to 400 °C in RPBE), so that may be their error.", "optB88-vdW": 100.0, "RPBE": 0.0}, {"member": "Ru(cymene)(chd)", "note": "With shared crowding, 0 K. The precursor's own deposition leaves 75 K of rev-vdW-DF2's window if its carbon can also become graphite with no barrier. At 300 °C rev-vdW-DF2 favours solid C after Ru(cymene)(chd), by 0.77 eV an atom; and RuO2 after O2, by 0.68 eV an atom; and C after CH3OH, by 0.31 eV an atom. The model keeps such atoms on top, for another dose to remove, so a real film may be less pure, or that solid. The precursor's carbon has no sink in the model's main runs, so any that stays shuts the face, and limits the growth by assumption. A lack of deposition by the precursor alone, or a window's upper end, is therefore no sign that it's stable. In the other limit, if its carbon can also become graphite with no barrier, which may be too easy, the precursor alone first goes on depositing at 250 °C in rev-vdW-DF2. Only bare C atoms and chains become graphite, so any other fragments can jam the face, and delay that by over 100 K. RuO2 leaves as fast as its vapour pressure in the model allows at 500 °C in RPBE. That rate is an upper bound, and the pressure can be several powers of ten off, so any etching, onset or end of growth there is unsure. Up to 400 °C the film is etched as RuO4 in only some functionals (325 to 400 °C in RPBE), so that may be their error.", "rev-vdW-DF2": 250.0, "r²SCAN+rVV10": 225.0, "optB88-vdW": 250.0, "RPBE": 0.0}, {"member": "Ru(cymene)(tmm)", "note": "With shared crowding, 0 K. The precursor's own deposition leaves 75 K of rev-vdW-DF2's window if its carbon can also become graphite with no barrier. At 300 °C rev-vdW-DF2 favours solid C after Ru(cymene)(tmm), by 0.83 eV an atom; and RuO2 after O2, by 0.68 eV an atom; and C after CH3OH, by 0.34 eV an atom. The model keeps such atoms on top, for another dose to remove, so a real film may be less pure, or that solid. The precursor's carbon has no sink in the model's main runs, so any that stays shuts the face, and limits the growth by assumption. A lack of deposition by the precursor alone, or a window's upper end, is therefore no sign that it's stable. In the other limit, if its carbon can also become graphite with no barrier, which may be too easy, the precursor alone first goes on depositing at 250 °C in rev-vdW-DF2. Only bare C atoms and chains become graphite, so any other fragments can jam the face, and delay that by over 100 K. RuO2 leaves as fast as its vapour pressure in the model allows at 500 °C in RPBE. That rate is an upper bound, and the pressure can be several powers of ten off, so any etching, onset or end of growth there is unsure. Up to 400 °C the film is etched as RuO4 in only some functionals (325 to 400 °C in RPBE), so that may be their error.", "rev-vdW-DF2": 250.0, "r²SCAN+rVV10": 225.0, "optB88-vdW": 225.0, "RPBE": 0.0}, {"member": "Ru(dmbd)(CO)3", "note": "With shared crowding, 0 K. The precursor's own deposition leaves 100 K of rev-vdW-DF2's window if its carbon can also become graphite with no barrier. At 300 °C rev-vdW-DF2 favours solid C after Ru(dmbd)(CO)3, by 0.95 eV an atom; and RuO2 after O2, by 0.68 eV an atom; and C after CH3OH, by 0.35 eV an atom. The model keeps such atoms on top, for another dose to remove, so a real film may be less pure, or that solid. The precursor's carbon has no sink in the model's main runs, so any that stays shuts the face, and limits the growth by assumption. A lack of deposition by the precursor alone, or a window's upper end, is therefore no sign that it's stable. In the other limit, if its carbon can also become graphite with no barrier, which may be too easy, the precursor alone first goes on depositing at 275 °C in rev-vdW-DF2. Only bare C atoms and chains become graphite, so any other fragments can jam the face, and delay that by over 100 K. RuO2 leaves as fast as its vapour pressure in the model allows at 500 °C in RPBE. That rate is an upper bound, and the pressure can be several powers of ten off, so any etching, onset or end of growth there is unsure.", "rev-vdW-DF2": 250.0, "r²SCAN+rVV10": 225.0, "optB88-vdW": 225.0, "RPBE": 225.0}, {"member": "Ru(dmpd)2", "note": "With shared crowding, 0 K. The precursor's own deposition leaves 0 K of rev-vdW-DF2's window if its carbon can also become graphite with no barrier. At 325 °C rev-vdW-DF2 favours solid C after Ru(dmpd)2, by 1.10 eV an atom; and RuO2 after O2, by 0.66 eV an atom; and C after CH3OH, by 0.36 eV an atom. The model keeps such atoms on top, for another dose to remove, so a real film may be less pure, or that solid. The precursor's carbon has no sink in the model's main runs, so any that stays shuts the face, and limits the growth by assumption. A lack of deposition by the precursor alone, or a window's upper end, is therefore no sign that it's stable. Only bare C atoms and chains become graphite, so any other fragments can jam the face, and delay that by over 100 K. RuO2 leaves as fast as its vapour pressure in the model allows at 500 °C in RPBE. That rate is an upper bound, and the pressure can be several powers of ten off, so any etching, onset or end of growth there is unsure. Up to 400 °C the film is etched as RuO4 in only some functionals (325 to 400 °C in RPBE), so that may be their error.", "RPBE": 0.0}, {"member": "Ru(hfac)2(CO)2", "note": "With shared crowding, 0 K. At 300 °C rev-vdW-DF2 favours solid C after Ru(hfac)2(CO)2, by 0.34 eV an atom; and RuO2 after O2, by 0.68 eV an atom; and C after CH3OH, by 0.29 eV an atom. The model keeps such atoms on top, for another dose to remove, so a real film may be less pure, or that solid. The precursor's carbon has no sink in the model's main runs, so any that stays shuts the face, and limits the growth by assumption. A lack of deposition by the precursor alone, or a window's upper end, is therefore no sign that it's stable. In the other limit, if its carbon can also become graphite with no barrier, which may be too easy, the precursor alone still stops up to 650 °C in rev-vdW-DF2. Other residues, or fragments that don't reach bare C, can still shut the face, so that is no sign of stability either. RuO2 leaves as fast as its vapour pressure in the model allows at 500 °C in RPBE. That rate is an upper bound, and the pressure can be several powers of ten off, so any etching, onset or end of growth there is unsure. At 225 to 275 °C in rev-vdW-DF2; 250 to 275 °C in optB88-vdW the cycles don't settle, but swing, and their mean is given. Such swings need the model's uniform layer, and may not be real. Up to 400 °C the film is etched as RuO4 in only some functionals (325 to 400 °C in RPBE), so that may be their error.", "rev-vdW-DF2": 225.0, "r²SCAN+rVV10": 250.0, "optB88-vdW": 225.0, "RPBE": 0.0}, {"member": "Ru(tmm)(CO)3", "note": "With shared crowding, 25 K. The precursor's own deposition leaves 225 K of rev-vdW-DF2's window if its carbon can also become graphite with no barrier. At 225 °C rev-vdW-DF2 favours solid C after Ru(tmm)(CO)3, by 1.01 eV an atom; and RuO2 after O2, by 0.74 eV an atom; and C after CH3OH, by 0.26 eV an atom. The model keeps such atoms on top, for another dose to remove, so a real film may be less pure, or that solid. The precursor's carbon has no sink in the model's main runs, so any that stays shuts the face, and limits the growth by assumption. A lack of deposition by the precursor alone, or a window's upper end, is therefore no sign that it's stable. In the other limit, if its carbon can also become graphite with no barrier, which may be too easy, the precursor alone first goes on depositing at 300 °C in rev-vdW-DF2. Only bare C atoms and chains become graphite, so any other fragments can jam the face, and delay that by over 100 K. RuO2 leaves as fast as its vapour pressure in the model allows at 500 °C in RPBE. That rate is an upper bound, and the pressure can be several powers of ten off, so any etching, onset or end of growth there is unsure.", "rev-vdW-DF2": 325.0, "r²SCAN+rVV10": 325.0, "optB88-vdW": 250.0, "RPBE": 275.0}, {"member": "Ru3(CO)12", "note": "With shared crowding, 0 K. At 75 °C rev-vdW-DF2 favours solid RuO2 after O2, by 0.86 eV an atom. The model keeps such atoms on top, for another dose to remove, so a real film may be less pure, or that solid. The precursor's carbon has no sink in the model's main runs, so any that stays shuts the face, and limits the growth by assumption. A lack of deposition by the precursor alone, or a window's upper end, is therefore no sign that it's stable. In the other limit, if its carbon can also become graphite with no barrier, which may be too easy, the precursor alone first goes on depositing at 100 °C in rev-vdW-DF2. Only bare C atoms and chains become graphite, so any other fragments can jam the face, and delay that by over 100 K. RuO2 leaves as fast as its vapour pressure in the model allows at 500 °C in RPBE. That rate is an upper bound, and the pressure can be several powers of ten off, so any etching, onset or end of growth there is unsure.", "RPBE": 0.0}, {"member": "RuCl4", "note": "RuCl3 (which is assumed to be as volatile as RuI3) or RuO2 leaves as fast as its vapour pressure in the model allows at 400 to 600 °C in rev-vdW-DF2; 350 to 600 °C in r²SCAN+rVV10; 425 to 625 °C in optB88-vdW; 500 °C in RPBE. That rate is an upper bound, and the pressure can be several powers of ten off, so any etching, onset or end of growth there is unsure. Each functional takes free RuCl4 at its own lowest spin, with 0 unpaired electrons in rev-vdW-DF2, but 4 in r²SCAN+rVV10. On the face they all began from rev-vdW-DF2's spin, so one that favours another may bind it too weakly, by up to several tenths of an eV. Up to 400 °C the film is etched as RuO4 in only some functionals (350 °C in RPBE), so that may be their error. Up to 400 °C the film is etched as RuCl3 (which is assumed to be as volatile as RuI3) in only some functionals (375 to 400 °C in RPBE), so that may be their error.", "rev-vdW-DF2": 0.0, "r²SCAN+rVV10": 0.0, "optB88-vdW": 0.0, "RPBE": 0.0}, {"member": "RuCp2", "note": "With shared crowding, 0 K. The precursor's own deposition leaves 150 K of rev-vdW-DF2's window if its carbon can also become graphite with no barrier. At 325 °C rev-vdW-DF2 favours solid C after RuCp2, by 0.85 eV an atom; and RuO2 after O2, by 0.66 eV an atom; and C after CH3OH, by 0.33 eV an atom. The model keeps such atoms on top, for another dose to remove, so a real film may be less pure, or that solid. The precursor's carbon has no sink in the model's main runs, so any that stays shuts the face, and limits the growth by assumption. A lack of deposition by the precursor alone, or a window's upper end, is therefore no sign that it's stable. In the other limit, if its carbon can also become graphite with no barrier, which may be too easy, the precursor alone first goes on depositing at 375 °C in rev-vdW-DF2. Only bare C atoms and chains become graphite, so any other fragments can jam the face, and delay that by over 100 K. RuO2 leaves as fast as its vapour pressure in the model allows at 500 °C in RPBE. That rate is an upper bound, and the pressure can be several powers of ten off, so any etching, onset or end of growth there is unsure. At 225 °C in optB88-vdW the cycles don't settle, but swing, and their mean is given. Such swings need the model's uniform layer, and may not be real. Up to 400 °C the film is etched as RuO4 in only some functionals (325 to 400 °C in RPBE), so that may be their error.", "RPBE": 0.0}, {"member": "RuH2(PF3)4", "note": "RuO2 leaves as fast as its vapour pressure in the model allows at 500 °C in RPBE. That rate is an upper bound, and the pressure can be several powers of ten off, so any etching, onset or end of growth there is unsure. At 275 °C in r²SCAN+rVV10; 250 °C in optB88-vdW the cycles don't settle, but swing, and their mean is given. Such swings need the model's uniform layer, and may not be real. Up to 400 °C the film is etched as RuO4 in only some functionals (325 to 400 °C in RPBE), so that may be their error.", "rev-vdW-DF2": 0.0, "r²SCAN+rVV10": 0.0, "optB88-vdW": 0.0, "RPBE": 0.0}, {"member": "[RuCl2(CO)3]2", "note": "The precursor's carbon has no sink in the model's main runs, so any that stays shuts the face, and limits the growth by assumption. A lack of deposition by the precursor alone, or a window's upper end, is therefore no sign that it's stable. In the other limit, if its carbon can also become graphite with no barrier, which may be too easy, the precursor alone first goes on depositing at 300 °C in rev-vdW-DF2. Only bare C atoms and chains become graphite, so any other fragments can jam the face, and delay that by over 100 K. RuCl3 (which is assumed to be as volatile as RuI3) or RuO2 leaves as fast as its vapour pressure in the model allows at 425 to 475 °C in rev-vdW-DF2; 375 to 550 °C in r²SCAN+rVV10; 425 to 525 °C in optB88-vdW; 500 °C in RPBE. That rate is an upper bound, and the pressure can be several powers of ten off, so any etching, onset or end of growth there is unsure. Up to 400 °C the film is etched as RuO4 in only some functionals (350 to 400 °C in RPBE), so that may be their error.", "rev-vdW-DF2": 0.0, "r²SCAN+rVV10": 0.0, "optB88-vdW": 0.0, "RPBE": 0.0}]}]}